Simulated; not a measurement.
{"series": "Thermal ALD on Ru(0001) with CH3CH(CH3)OH", "what_changes": "the metal's precursor", "about": "These values are gathered from the members' own records, and the series may have further members that aren't given here. A pair of members is compared in the methods that have both. The methods disagree on it if two put it in opposite orders, each by more than any stated margin, and it's otherwise too close to tell if one is within that margin. Signs are counted likewise. A percentage is null where the mean size is within the margin. Agreement between methods doesn't show that they're right.", "quantities": [{"quantity": "the lowest temperature at which the film grows, limited or not, in K", "methods_and_checks": ["Our own mean-field simulations of thermal ALD on one face of the film, every 25 °C from 50 to 650 °C, with rate constants from plane-wave DFT: rev-vdW-DF2's structures and vibrations, and each functional's single points. Doses are 10 Pa of the precursor for 2 s and 100 Pa of each co-reactant for 10 s. optB88-vdW is close kin to rev-vdW-DF2, and RPBE has no dispersion, which can give a molecule a false barrier to landing. The model has only the film's own surface and buries free carbon only where a quantity says so, so it can miss the decomposition that ends a real window. It assumes that by-products never return, so that an uphill cycle can run, that a dose of Si or B limits itself, and that just one layer of a compound film can react in a cycle, and mixes freely. It also assumes that H and a co-reactant's own species don't crowd the precursor's, though in DFT's layers they do. Many windows rest on that, so a note gives rev-vdW-DF2's value with shared crowding where it differs. Each cycle has its own list of steps, whose choice can change a carbon-bearing precursor's growth hundreds of times, and decide whether there is any. A full layer can jam, since a step's products need their whole size in it, which can give a false lack of growth. Growth can be very sensitive to those sizes: making one residue 7% smaller cut one cycle's a hundredfold, and giving fragments that differ only in H their own sizes, in place of one, moved some onsets by over 200 K, in several functionals alike. Growth counts as the film's where it's near its composition, the precursor doesn't go on depositing with its residues, and no one foreign solid stays favoured, with over one atom a nm² of its foreign elements on the face, through all the doses (in unlimited growth, the precursor's) of the last cycle, or of most of the last ones where they swing. One usually is after some dose, so a real film may be impure. Growth doesn't count as self-limited where a longer dose of the precursor, or of a co-reactant with Al or Zn, was found to raise the deposit steeply, to several layers. All four functionals put every checked deposition from a halide, a carbonyl or RuO4 too far uphill, by about half of its enthalpy's mean size, so a lack of growth, or etching, may be false even where they agree. This model missed our pass mark against published processes (70% of each outcome right, and temperatures within 50 K, better than guessing their median and 75% in order). So did an earlier version, whose cases guided its changes. It ran at its own doses, on flat faces, and is fitted to no case, but wasn't built blind to any. Growth counted, self-limited or not, at any temperature that the paper tried, unless one foreign solid stayed favoured. The figures are rev-vdW-DF2's. Its new cases are too few for a pass. Of 6 processes that grew the metal, it grew it in 3, but all of those are just old cases with one more dose. In 6 that grew an oxide or a nitride, it grew no metal, but nothing else either. For 7 precursors, its temperatures of decomposition were a mean 219 K from the published ones (42% of the absolute temperature; +162 K with its sign), or 120 K (23%; +40 K) if their carbon can become graphite, against 85 K for guessing their median. Many of the published ones are only upper bounds, and one is disputed. On the old cases, which are no test of the changes, it grew the metal in 19 of the 24 that did (RPBE in 4, and rev-vdW-DF2 in 2 if every adsorbate crowds every other), and wrongly in 3 of the 11 that didn't. It was off by 78 K (16%; +58 K) in 18 lowest reported temperatures of growth, against 47 K for guessing, and by 267 K (50%; +255 K) in 8 of decomposition, or 126 K (24%; +37 K) with graphite, against 86 K. Temperatures outside 50 to 650 °C count as those ends, and without graphite 9 of the 15 precursors didn't decompose below 650 °C. Most of the processes that grew the metal burn the ligands of Ru, Rh or Ir, and none confirms the model's growth from a chloride, or of a silicide or an aluminide. The model also missed our pass mark on published processes for Co, Cu, Ni, Pt, W and four nitrides, with no silicide or aluminide among them. They were listed beforehand, but the model was then changed after runs on closely related cycles, and a few weren't calculated. In rev-vdW-DF2 it grew the metal in 13 of 15 that did (7 if every adsorbate crowds every other, and 4 in RPBE), though two of those were only a Cu precursor's own decomposition. The count stayed at 13 until more of nitrogen's steps were added, which made it 14, but that came after these results had been seen, so the gain is no test. It grew the metal in just 2 of 12 more that had been set aside as poorer tests. It grew a conducting nitride in 2 of 10 that did, and only from 450 °C. Of 28 that gave an oxide, another nitride or nothing, it wrongly grew the conductor in 11 (4 with that crowding), and nothing in 14. With O₂ or O₃ as the only co-reactant, all 12 processes of Co, Cu, Ni and W really gave oxides, but it gave the metal in 7. It was off by a mean 122 K (23% of the absolute temperature; +89 K with its sign) in 11 lowest reported temperatures of growth, most of all on the nitrides, against 79 K for guessing their median. In 11 temperatures of decomposition, many only bounds and none on Cu or Ni, it was off by 264 K (51%; +264 K), or 135 K (26%; +84 K) with graphite, against 66 K. Those figures count as 650 °C the 2 that didn't grow below that, and the 7 that didn't decompose (1 with graphite)."], "members": [{"member": "Ru(C2H5)Cp(CO)2", "note": "None up to 923 K in rev-vdW-DF2, r²SCAN+rVV10, optB88-vdW and RPBE. The precursor's carbon has no sink in the model's main runs, so any that stays shuts the face, and limits the growth by assumption. A lack of deposition by the precursor alone, or a window's upper end, is therefore no sign that it's stable. In the other limit, if its carbon can also become graphite with no barrier, which may be too easy, the precursor alone first goes on depositing at 375 °C in rev-vdW-DF2. Only bare C atoms and chains become graphite, so any other fragments can jam the face, and delay that by over 100 K."}, {"member": "Ru(C6H6)(chd)", "note": "None up to 923 K in rev-vdW-DF2, r²SCAN+rVV10, optB88-vdW and RPBE. The precursor's carbon has no sink in the model's main runs, so any that stays shuts the face, and limits the growth by assumption. A lack of deposition by the precursor alone, or a window's upper end, is therefore no sign that it's stable. In the other limit, if its carbon can also become graphite with no barrier, which may be too easy, the precursor alone first goes on depositing at 50 °C in rev-vdW-DF2. Only bare C atoms and chains become graphite, so any other fragments can jam the face, and delay that by over 100 K."}, {"member": "Ru(C6H6)(tmm)", "note": "None up to 923 K in rev-vdW-DF2, r²SCAN+rVV10, optB88-vdW and RPBE. The precursor's carbon has no sink in the model's main runs, so any that stays shuts the face, and limits the growth by assumption. A lack of deposition by the precursor alone, or a window's upper end, is therefore no sign that it's stable. In the other limit, if its carbon can also become graphite with no barrier, which may be too easy, the precursor alone first goes on depositing at 275 °C in rev-vdW-DF2. Only bare C atoms and chains become graphite, so any other fragments can jam the face, and delay that by over 100 K."}, {"member": "Ru(CH2CHCH2)2(cod)", "note": "None up to 923 K in rev-vdW-DF2, r²SCAN+rVV10, optB88-vdW and RPBE. The precursor's carbon has no sink in the model's main runs, so any that stays shuts the face, and limits the growth by assumption. A lack of deposition by the precursor alone, or a window's upper end, is therefore no sign that it's stable. In the other limit, if its carbon can also become graphite with no barrier, which may be too easy, the precursor alone first goes on depositing at 350 °C in rev-vdW-DF2. Only bare C atoms and chains become graphite, so any other fragments can jam the face, and delay that by over 100 K."}, {"member": "Ru(CH2CHCHCH2)(CO)3", "note": "None up to 923 K in rev-vdW-DF2, r²SCAN+rVV10, optB88-vdW and RPBE. As the precursor lands, a ligand already lets go of much of its hold on the metal, so its binding includes that, and its first barriers aren't those of the whole molecule. Whether a search finds such a form is partly chance, and can make similar precursors' binding differ by over 2 eV. The precursor's carbon has no sink in the model's main runs, so any that stays shuts the face, and limits the growth by assumption. A lack of deposition by the precursor alone, or a window's upper end, is therefore no sign that it's stable. In the other limit, if its carbon can also become graphite with no barrier, which may be too easy, the precursor alone first goes on depositing at 250 °C in rev-vdW-DF2. Only bare C atoms and chains become graphite, so any other fragments can jam the face, and delay that by over 100 K."}, {"member": "Ru(CH2CHCHCH2)(PhEt)", "note": "None up to 923 K in rev-vdW-DF2, r²SCAN+rVV10, optB88-vdW and RPBE. As the precursor lands, a ligand already lets go of much of its hold on the metal, so its binding includes that, and its first barriers aren't those of the whole molecule. Whether a search finds such a form is partly chance, and can make similar precursors' binding differ by over 2 eV. The precursor's carbon has no sink in the model's main runs, so any that stays shuts the face, and limits the growth by assumption. A lack of deposition by the precursor alone, or a window's upper end, is therefore no sign that it's stable. In the other limit, if its carbon can also become graphite with no barrier, which may be too easy, the precursor alone first goes on depositing at 200 °C in rev-vdW-DF2. Only bare C atoms and chains become graphite, so any other fragments can jam the face, and delay that by over 100 K."}, {"member": "Ru(CH3)Cp(CO)2", "note": "None up to 923 K in rev-vdW-DF2, r²SCAN+rVV10, optB88-vdW and RPBE. The precursor's carbon has no sink in the model's main runs, so any that stays shuts the face, and limits the growth by assumption. A lack of deposition by the precursor alone, or a window's upper end, is therefore no sign that it's stable. In the other limit, if its carbon can also become graphite with no barrier, which may be too easy, the precursor alone first goes on depositing at 400 °C in rev-vdW-DF2. Only bare C atoms and chains become graphite, so any other fragments can jam the face, and delay that by over 100 K."}, {"member": "Ru(CO)5", "note": "Perhaps lower in optB88-vdW and RPBE. The precursor's carbon has no sink in the model's main runs, so any that stays shuts the face, and limits the growth by assumption. A lack of deposition by the precursor alone, or a window's upper end, is therefore no sign that it's stable. In the other limit, if its carbon can also become graphite with no barrier, which may be too easy, the precursor alone first goes on depositing at 75 °C in rev-vdW-DF2. Only bare C atoms and chains become graphite, so any other fragments can jam the face, and delay that by over 100 K. At 225 °C in rev-vdW-DF2 the cycles don't settle, but swing, and their mean is given. Such swings need the model's uniform layer, and may not be real.", "rev-vdW-DF2": 348.0}, {"member": "Ru(EtCp)(dmpd)", "note": "None up to 923 K in rev-vdW-DF2, r²SCAN+rVV10, optB88-vdW and RPBE. The precursor's carbon has no sink in the model's main runs, so any that stays shuts the face, and limits the growth by assumption. A lack of deposition by the precursor alone, or a window's upper end, is therefore no sign that it's stable. In the other limit, if its carbon can also become graphite with no barrier, which may be too easy, the precursor alone first goes on depositing at 250 °C in rev-vdW-DF2. Only bare C atoms and chains become graphite, so any other fragments can jam the face, and delay that by over 100 K."}, {"member": "Ru(EtCp)2", "note": "None up to 923 K in rev-vdW-DF2, r²SCAN+rVV10, optB88-vdW and RPBE. The precursor's carbon has no sink in the model's main runs, so any that stays shuts the face, and limits the growth by assumption. A lack of deposition by the precursor alone, or a window's upper end, is therefore no sign that it's stable. In the other limit, if its carbon can also become graphite with no barrier, which may be too easy, the precursor alone first goes on depositing at 250 °C in rev-vdW-DF2. Only bare C atoms and chains become graphite, so any other fragments can jam the face, and delay that by over 100 K."}, {"member": "Ru(Me-amd)2(CO)2", "note": "None up to 923 K in rev-vdW-DF2, r²SCAN+rVV10, optB88-vdW and RPBE. As the precursor lands, a ligand already lets go of much of its hold on the metal, so its binding includes that, and its first barriers aren't those of the whole molecule. Whether a search finds such a form is partly chance, and can make similar precursors' binding differ by over 2 eV. The precursor's carbon has no sink in the model's main runs, so any that stays shuts the face, and limits the growth by assumption. A lack of deposition by the precursor alone, or a window's upper end, is therefore no sign that it's stable. In the other limit, if its carbon can also become graphite with no barrier, which may be too easy, the precursor alone first goes on depositing at 175 °C in rev-vdW-DF2. Only bare C atoms and chains become graphite, so any other fragments can jam the face, and delay that by over 100 K."}, {"member": "Ru(MeCp)2", "note": "None up to 923 K in rev-vdW-DF2, r²SCAN+rVV10, optB88-vdW and RPBE. The precursor's carbon has no sink in the model's main runs, so any that stays shuts the face, and limits the growth by assumption. A lack of deposition by the precursor alone, or a window's upper end, is therefore no sign that it's stable. In the other limit, if its carbon can also become graphite with no barrier, which may be too easy, the precursor alone first goes on depositing at 375 °C in rev-vdW-DF2. Only bare C atoms and chains become graphite, so any other fragments can jam the face, and delay that by over 100 K."}, {"member": "Ru(PF3)5", "note": "None up to 923 K in rev-vdW-DF2, r²SCAN+rVV10, optB88-vdW and RPBE."}, {"member": "Ru(PhEt)(chd)", "note": "None up to 923 K in rev-vdW-DF2, r²SCAN+rVV10, optB88-vdW and RPBE. The cycles already deposit from 773 K in optB88-vdW (solid C), and only the favouring of that solid keeps this from counting. How much of it would form wasn't calculated. The precursor's carbon has no sink in the model's main runs, so any that stays shuts the face, and limits the growth by assumption. A lack of deposition by the precursor alone, or a window's upper end, is therefore no sign that it's stable. In the other limit, if its carbon can also become graphite with no barrier, which may be too easy, the precursor alone first goes on depositing at 225 °C in rev-vdW-DF2. Only bare C atoms and chains become graphite, so any other fragments can jam the face, and delay that by over 100 K."}, {"member": "Ru(acac)2(CO)2", "note": "None up to 923 K in rev-vdW-DF2, r²SCAN+rVV10, optB88-vdW and RPBE. The precursor's carbon has no sink in the model's main runs, so any that stays shuts the face, and limits the growth by assumption. A lack of deposition by the precursor alone, or a window's upper end, is therefore no sign that it's stable. In the other limit, if its carbon can also become graphite with no barrier, which may be too easy, the precursor alone first goes on depositing at 175 °C in rev-vdW-DF2. Only bare C atoms and chains become graphite, so any other fragments can jam the face, and delay that by over 100 K."}, {"member": "Ru(acac)3", "note": "None up to 923 K in rev-vdW-DF2, r²SCAN+rVV10, optB88-vdW and RPBE. The precursor's carbon has no sink in the model's main runs, so any that stays shuts the face, and limits the growth by assumption. A lack of deposition by the precursor alone, or a window's upper end, is therefore no sign that it's stable. In the other limit, if its carbon can also become graphite with no barrier, which may be too easy, the precursor alone first goes on depositing at 175 °C in rev-vdW-DF2. Only bare C atoms and chains become graphite, so any other fragments can jam the face, and delay that by over 100 K."}, {"member": "Ru(chd)(CO)3", "note": "None up to 923 K in rev-vdW-DF2, r²SCAN+rVV10 and optB88-vdW. How much of it would form wasn't calculated. The precursor's carbon has no sink in the model's main runs, so any that stays shuts the face, and limits the growth by assumption. A lack of deposition by the precursor alone, or a window's upper end, is therefore no sign that it's stable. In the other limit, if its carbon can also become graphite with no barrier, which may be too easy, the precursor alone first goes on depositing at 100 °C in rev-vdW-DF2. Only bare C atoms and chains become graphite, so any other fragments can jam the face, and delay that by over 100 K. Growth counts as self-limited at 625 °C in RPBE, though it's unlimited at a lower temperature. Only thresholds tell the two apart, so it may still rise in step with the dose. "}, {"member": "Ru(cod)(CO)3", "note": "None up to 923 K in rev-vdW-DF2, r²SCAN+rVV10, optB88-vdW and RPBE. The precursor's carbon has no sink in the model's main runs, so any that stays shuts the face, and limits the growth by assumption. A lack of deposition by the precursor alone, or a window's upper end, is therefore no sign that it's stable. In the other limit, if its carbon can also become graphite with no barrier, which may be too easy, the precursor alone first goes on depositing at 325 °C in rev-vdW-DF2. Only bare C atoms and chains become graphite, so any other fragments can jam the face, and delay that by over 100 K."}, {"member": "Ru(cymene)(chd)", "note": "None up to 923 K in rev-vdW-DF2, r²SCAN+rVV10, optB88-vdW and RPBE. The precursor's carbon has no sink in the model's main runs, so any that stays shuts the face, and limits the growth by assumption. A lack of deposition by the precursor alone, or a window's upper end, is therefore no sign that it's stable. In the other limit, if its carbon can also become graphite with no barrier, which may be too easy, the precursor alone first goes on depositing at 250 °C in rev-vdW-DF2. Only bare C atoms and chains become graphite, so any other fragments can jam the face, and delay that by over 100 K."}, {"member": "Ru(cymene)(tmm)", "note": "None up to 923 K in rev-vdW-DF2, r²SCAN+rVV10, optB88-vdW and RPBE. The precursor's carbon has no sink in the model's main runs, so any that stays shuts the face, and limits the growth by assumption. A lack of deposition by the precursor alone, or a window's upper end, is therefore no sign that it's stable. In the other limit, if its carbon can also become graphite with no barrier, which may be too easy, the precursor alone first goes on depositing at 250 °C in rev-vdW-DF2. Only bare C atoms and chains become graphite, so any other fragments can jam the face, and delay that by over 100 K."}, {"member": "Ru(dmbd)(CO)3", "note": "None up to 923 K in rev-vdW-DF2, r²SCAN+rVV10, optB88-vdW and RPBE. The precursor's carbon has no sink in the model's main runs, so any that stays shuts the face, and limits the growth by assumption. A lack of deposition by the precursor alone, or a window's upper end, is therefore no sign that it's stable. In the other limit, if its carbon can also become graphite with no barrier, which may be too easy, the precursor alone first goes on depositing at 275 °C in rev-vdW-DF2. Only bare C atoms and chains become graphite, so any other fragments can jam the face, and delay that by over 100 K."}, {"member": "Ru(dmpd)2", "note": "None up to 923 K in rev-vdW-DF2, r²SCAN+rVV10, optB88-vdW and RPBE. The precursor's carbon has no sink in the model's main runs, so any that stays shuts the face, and limits the growth by assumption. A lack of deposition by the precursor alone, or a window's upper end, is therefore no sign that it's stable. In the other limit, if its carbon can also become graphite with no barrier, which may be too easy, the precursor alone first goes on depositing at 200 °C in rev-vdW-DF2. Only bare C atoms and chains become graphite, so any other fragments can jam the face, and delay that by over 100 K."}, {"member": "Ru(hfac)2(CO)2", "note": "None up to 923 K in rev-vdW-DF2, r²SCAN+rVV10, optB88-vdW and RPBE. The precursor's carbon has no sink in the model's main runs, so any that stays shuts the face, and limits the growth by assumption. A lack of deposition by the precursor alone, or a window's upper end, is therefore no sign that it's stable. In the other limit, if its carbon can also become graphite with no barrier, which may be too easy, the precursor alone still stops up to 650 °C in rev-vdW-DF2. Other residues, or fragments that don't reach bare C, can still shut the face, so that is no sign of stability either."}, {"member": "Ru(tmm)(CO)3", "note": "None up to 923 K in rev-vdW-DF2, r²SCAN+rVV10, optB88-vdW and RPBE. The cycles already deposit from 573 K in optB88-vdW (solid C), and only the favouring of that solid keeps this from counting. How much of it would form wasn't calculated. The precursor's carbon has no sink in the model's main runs, so any that stays shuts the face, and limits the growth by assumption. A lack of deposition by the precursor alone, or a window's upper end, is therefore no sign that it's stable. In the other limit, if its carbon can also become graphite with no barrier, which may be too easy, the precursor alone first goes on depositing at 300 °C in rev-vdW-DF2. Only bare C atoms and chains become graphite, so any other fragments can jam the face, and delay that by over 100 K."}, {"member": "Ru3(CO)12", "note": "None up to 923 K in r²SCAN+rVV10 and optB88-vdW. Perhaps lower in RPBE. The cycles already deposit from 398 K in r²SCAN+rVV10 (solid C) and 348 K in optB88-vdW (solid C), and only the favouring of that solid keeps this from counting. How much of it would form wasn't calculated. The precursor's carbon has no sink in the model's main runs, so any that stays shuts the face, and limits the growth by assumption. A lack of deposition by the precursor alone, or a window's upper end, is therefore no sign that it's stable. In the other limit, if its carbon can also become graphite with no barrier, which may be too easy, the precursor alone first goes on depositing at 100 °C in rev-vdW-DF2. Only bare C atoms and chains become graphite, so any other fragments can jam the face, and delay that by over 100 K. At 200 °C in optB88-vdW the cycles don't settle, but swing, and their mean is given. Such swings need the model's uniform layer, and may not be real.", "rev-vdW-DF2": 348.0}, {"member": "RuCl4", "note": "RuCl3 (which is assumed to be as volatile as RuI3) leaves as fast as its vapour pressure in the model allows at 400 to 600 °C in rev-vdW-DF2; 350 to 600 °C in r²SCAN+rVV10; 425 to 650 °C in optB88-vdW. That rate is an upper bound, and the pressure can be several powers of ten off, so any etching, onset or end of growth there is unsure. Each functional takes free RuCl4 at its own lowest spin, with 0 unpaired electrons in rev-vdW-DF2, but 4 in r²SCAN+rVV10. On the face they all began from rev-vdW-DF2's spin, so one that favours another may bind it too weakly, by up to several tenths of an eV.", "rev-vdW-DF2": 498.0, "r²SCAN+rVV10": 548.0, "optB88-vdW": 498.0, "RPBE": 698.0}, {"member": "RuCp2", "note": "None up to 923 K in rev-vdW-DF2, r²SCAN+rVV10, optB88-vdW and RPBE. The precursor's carbon has no sink in the model's main runs, so any that stays shuts the face, and limits the growth by assumption. A lack of deposition by the precursor alone, or a window's upper end, is therefore no sign that it's stable. In the other limit, if its carbon can also become graphite with no barrier, which may be too easy, the precursor alone first goes on depositing at 375 °C in rev-vdW-DF2. Only bare C atoms and chains become graphite, so any other fragments can jam the face, and delay that by over 100 K."}, {"member": "RuF5", "note": "None up to 923 K in rev-vdW-DF2, r²SCAN+rVV10, optB88-vdW and RPBE. RuF4 (which is assumed to be as volatile as RhF4) leaves as fast as its vapour pressure in the model allows at 150 °C in optB88-vdW. That rate is an upper bound, and the pressure can be several powers of ten off, so any etching, onset or end of growth there is unsure."}, {"member": "RuH2(PF3)4", "note": "None up to 923 K in rev-vdW-DF2, r²SCAN+rVV10 and RPBE. With shared crowding, 623 K. How much of it would form wasn't calculated. ", "optB88-vdW": 548.0}, {"member": "RuO4", "note": "None up to 923 K in rev-vdW-DF2, r²SCAN+rVV10, optB88-vdW and RPBE. RuO3 leaves as fast as its vapour pressure in the model allows at 425 to 650 °C in rev-vdW-DF2; 625 to 650 °C in r²SCAN+rVV10; 450 to 650 °C in optB88-vdW. That rate is an upper bound, and the pressure can be several powers of ten off, so any etching, onset or end of growth there is unsure. Up to 400 °C the film is etched as RuO3 in only some functionals (375 to 400 °C in RPBE), so that may be their error. At 375 °C that gas's vapour pressure is about 1e-7 Pa in rev-vdW-DF2, 1e-12 Pa in r²SCAN+rVV10, 1e-7 Pa in optB88-vdW and 1e4 Pa in RPBE."}, {"member": "RuOF4", "note": "None up to 923 K in r²SCAN+rVV10 and RPBE. With shared crowding, 898 K. At 600 °C rev-vdW-DF2 favours solid RuO2 after RuOF4, by 0.22 eV an atom; and C after CH3CH(CH3)OH, by 0.78 eV an atom. The model keeps such atoms on top, for another dose to remove, so a real film may be less pure, or that solid. RuF4 (which is assumed to be as volatile as RhF4) leaves as fast as its vapour pressure in the model allows at 100 °C in rev-vdW-DF2; 150 to 175 °C in r²SCAN+rVV10. That rate is an upper bound, and the pressure can be several powers of ten off, so any etching, onset or end of growth there is unsure. Up to 400 °C the film is etched as RuOF3 (which is assumed to be as volatile as MoOF3) in only some functionals (350 to 400 °C in RPBE), so that may be their error.", "rev-vdW-DF2": 873.0, "optB88-vdW": 873.0}, {"member": "[RuCl2(CO)3]2", "note": "The precursor's carbon has no sink in the model's main runs, so any that stays shuts the face, and limits the growth by assumption. A lack of deposition by the precursor alone, or a window's upper end, is therefore no sign that it's stable. In the other limit, if its carbon can also become graphite with no barrier, which may be too easy, the precursor alone first goes on depositing at 300 °C in rev-vdW-DF2. Only bare C atoms and chains become graphite, so any other fragments can jam the face, and delay that by over 100 K. RuCl3 (which is assumed to be as volatile as RuI3) leaves as fast as its vapour pressure in the model allows at 425 to 475 °C in rev-vdW-DF2; 375 to 550 °C in r²SCAN+rVV10; 425 to 525 °C in optB88-vdW. That rate is an upper bound, and the pressure can be several powers of ten off, so any etching, onset or end of growth there is unsure.", "rev-vdW-DF2": 573.0, "r²SCAN+rVV10": 623.0, "optB88-vdW": 573.0, "RPBE": 623.0}]}, {"quantity": "the lowest temperature at which the precursor by itself goes on depositing its metal, or a carbide, nitride, oxide or phosphide of it, in K", "methods_and_checks": ["Our own mean-field simulations of thermal ALD on one face of the film, every 25 °C from 50 to 650 °C, with rate constants from plane-wave DFT: rev-vdW-DF2's structures and vibrations, and each functional's single points. Doses are 10 Pa of the precursor for 2 s and 100 Pa of each co-reactant for 10 s. optB88-vdW is close kin to rev-vdW-DF2, and RPBE has no dispersion, which can give a molecule a false barrier to landing. The model has only the film's own surface and buries free carbon only where a quantity says so, so it can miss the decomposition that ends a real window. It assumes that by-products never return, so that an uphill cycle can run, that a dose of Si or B limits itself, and that just one layer of a compound film can react in a cycle, and mixes freely. It also assumes that H and a co-reactant's own species don't crowd the precursor's, though in DFT's layers they do. Many windows rest on that, so a note gives rev-vdW-DF2's value with shared crowding where it differs. Each cycle has its own list of steps, whose choice can change a carbon-bearing precursor's growth hundreds of times, and decide whether there is any. A full layer can jam, since a step's products need their whole size in it, which can give a false lack of growth. Growth can be very sensitive to those sizes: making one residue 7% smaller cut one cycle's a hundredfold, and giving fragments that differ only in H their own sizes, in place of one, moved some onsets by over 200 K, in several functionals alike. Growth counts as the film's where it's near its composition, the precursor doesn't go on depositing with its residues, and no one foreign solid stays favoured, with over one atom a nm² of its foreign elements on the face, through all the doses (in unlimited growth, the precursor's) of the last cycle, or of most of the last ones where they swing. One usually is after some dose, so a real film may be impure. Growth doesn't count as self-limited where a longer dose of the precursor, or of a co-reactant with Al or Zn, was found to raise the deposit steeply, to several layers. All four functionals put every checked deposition from a halide, a carbonyl or RuO4 too far uphill, by about half of its enthalpy's mean size, so a lack of growth, or etching, may be false even where they agree. This model missed our pass mark against published processes (70% of each outcome right, and temperatures within 50 K, better than guessing their median and 75% in order). So did an earlier version, whose cases guided its changes. It ran at its own doses, on flat faces, and is fitted to no case, but wasn't built blind to any. Growth counted, self-limited or not, at any temperature that the paper tried, unless one foreign solid stayed favoured. The figures are rev-vdW-DF2's. Its new cases are too few for a pass. Of 6 processes that grew the metal, it grew it in 3, but all of those are just old cases with one more dose. In 6 that grew an oxide or a nitride, it grew no metal, but nothing else either. For 7 precursors, its temperatures of decomposition were a mean 219 K from the published ones (42% of the absolute temperature; +162 K with its sign), or 120 K (23%; +40 K) if their carbon can become graphite, against 85 K for guessing their median. Many of the published ones are only upper bounds, and one is disputed. On the old cases, which are no test of the changes, it grew the metal in 19 of the 24 that did (RPBE in 4, and rev-vdW-DF2 in 2 if every adsorbate crowds every other), and wrongly in 3 of the 11 that didn't. It was off by 78 K (16%; +58 K) in 18 lowest reported temperatures of growth, against 47 K for guessing, and by 267 K (50%; +255 K) in 8 of decomposition, or 126 K (24%; +37 K) with graphite, against 86 K. Temperatures outside 50 to 650 °C count as those ends, and without graphite 9 of the 15 precursors didn't decompose below 650 °C. Most of the processes that grew the metal burn the ligands of Ru, Rh or Ir, and none confirms the model's growth from a chloride, or of a silicide or an aluminide. The model also missed our pass mark on published processes for Co, Cu, Ni, Pt, W and four nitrides, with no silicide or aluminide among them. They were listed beforehand, but the model was then changed after runs on closely related cycles, and a few weren't calculated. In rev-vdW-DF2 it grew the metal in 13 of 15 that did (7 if every adsorbate crowds every other, and 4 in RPBE), though two of those were only a Cu precursor's own decomposition. The count stayed at 13 until more of nitrogen's steps were added, which made it 14, but that came after these results had been seen, so the gain is no test. It grew the metal in just 2 of 12 more that had been set aside as poorer tests. It grew a conducting nitride in 2 of 10 that did, and only from 450 °C. Of 28 that gave an oxide, another nitride or nothing, it wrongly grew the conductor in 11 (4 with that crowding), and nothing in 14. With O₂ or O₃ as the only co-reactant, all 12 processes of Co, Cu, Ni and W really gave oxides, but it gave the metal in 7. It was off by a mean 122 K (23% of the absolute temperature; +89 K with its sign) in 11 lowest reported temperatures of growth, most of all on the nitrides, against 79 K for guessing their median. In 11 temperatures of decomposition, many only bounds and none on Cu or Ni, it was off by 264 K (51%; +264 K), or 135 K (26%; +84 K) with graphite, against 66 K. Those figures count as 650 °C the 2 that didn't grow below that, and the 7 that didn't decompose (1 with graphite)."], "members": [{"member": "Ru(C2H5)Cp(CO)2", "note": "No temperature can be given in rev-vdW-DF2, r²SCAN+rVV10, optB88-vdW and RPBE. The precursor's carbon has no sink in the model's main runs, so any that stays shuts the face, and limits the growth by assumption. A lack of deposition by the precursor alone, or a window's upper end, is therefore no sign that it's stable. In the other limit, if its carbon can also become graphite with no barrier, which may be too easy, the precursor alone first goes on depositing at 375 °C in rev-vdW-DF2. Only bare C atoms and chains become graphite, so any other fragments can jam the face, and delay that by over 100 K."}, {"member": "Ru(C6H6)(chd)", "note": "No temperature can be given in RPBE. Perhaps lower in rev-vdW-DF2, r²SCAN+rVV10 and optB88-vdW. The precursor's carbon has no sink in the model's main runs, so any that stays shuts the face, and limits the growth by assumption. A lack of deposition by the precursor alone, or a window's upper end, is therefore no sign that it's stable. In the other limit, if its carbon can also become graphite with no barrier, which may be too easy, the precursor alone first goes on depositing at 50 °C in rev-vdW-DF2. Only bare C atoms and chains become graphite, so any other fragments can jam the face, and delay that by over 100 K."}, {"member": "Ru(C6H6)(tmm)", "note": "No temperature can be given in rev-vdW-DF2, r²SCAN+rVV10, optB88-vdW and RPBE. The precursor's carbon has no sink in the model's main runs, so any that stays shuts the face, and limits the growth by assumption. A lack of deposition by the precursor alone, or a window's upper end, is therefore no sign that it's stable. In the other limit, if its carbon can also become graphite with no barrier, which may be too easy, the precursor alone first goes on depositing at 275 °C in rev-vdW-DF2. Only bare C atoms and chains become graphite, so any other fragments can jam the face, and delay that by over 100 K."}, {"member": "Ru(CH2CHCH2)2(cod)", "note": "No temperature can be given in rev-vdW-DF2, r²SCAN+rVV10, optB88-vdW and RPBE. The precursor's carbon has no sink in the model's main runs, so any that stays shuts the face, and limits the growth by assumption. A lack of deposition by the precursor alone, or a window's upper end, is therefore no sign that it's stable. In the other limit, if its carbon can also become graphite with no barrier, which may be too easy, the precursor alone first goes on depositing at 350 °C in rev-vdW-DF2. Only bare C atoms and chains become graphite, so any other fragments can jam the face, and delay that by over 100 K."}, {"member": "Ru(CH2CHCHCH2)(CO)3", "note": "No temperature can be given in r²SCAN+rVV10 and RPBE. With shared crowding, 873 K. As the precursor lands, a ligand already lets go of much of its hold on the metal, so its binding includes that, and its first barriers aren't those of the whole molecule. Whether a search finds such a form is partly chance, and can make similar precursors' binding differ by over 2 eV. The precursor's carbon has no sink in the model's main runs, so any that stays shuts the face, and limits the growth by assumption. A lack of deposition by the precursor alone, or a window's upper end, is therefore no sign that it's stable. In the other limit, if its carbon can also become graphite with no barrier, which may be too easy, the precursor alone first goes on depositing at 250 °C in rev-vdW-DF2. Only bare C atoms and chains become graphite, so any other fragments can jam the face, and delay that by over 100 K.", "rev-vdW-DF2": 898.0, "optB88-vdW": 848.0}, {"member": "Ru(CH2CHCHCH2)(PhEt)", "note": "No temperature can be given in rev-vdW-DF2, r²SCAN+rVV10, optB88-vdW and RPBE. As the precursor lands, a ligand already lets go of much of its hold on the metal, so its binding includes that, and its first barriers aren't those of the whole molecule. Whether a search finds such a form is partly chance, and can make similar precursors' binding differ by over 2 eV. The precursor's carbon has no sink in the model's main runs, so any that stays shuts the face, and limits the growth by assumption. A lack of deposition by the precursor alone, or a window's upper end, is therefore no sign that it's stable. In the other limit, if its carbon can also become graphite with no barrier, which may be too easy, the precursor alone first goes on depositing at 200 °C in rev-vdW-DF2. Only bare C atoms and chains become graphite, so any other fragments can jam the face, and delay that by over 100 K."}, {"member": "Ru(CH3)Cp(CO)2", "note": "No temperature can be given in rev-vdW-DF2, r²SCAN+rVV10, optB88-vdW and RPBE. The precursor's carbon has no sink in the model's main runs, so any that stays shuts the face, and limits the growth by assumption. A lack of deposition by the precursor alone, or a window's upper end, is therefore no sign that it's stable. In the other limit, if its carbon can also become graphite with no barrier, which may be too easy, the precursor alone first goes on depositing at 400 °C in rev-vdW-DF2. Only bare C atoms and chains become graphite, so any other fragments can jam the face, and delay that by over 100 K."}, {"member": "Ru(CO)5", "note": "Perhaps lower in optB88-vdW and RPBE. The precursor's carbon has no sink in the model's main runs, so any that stays shuts the face, and limits the growth by assumption. A lack of deposition by the precursor alone, or a window's upper end, is therefore no sign that it's stable. In the other limit, if its carbon can also become graphite with no barrier, which may be too easy, the precursor alone first goes on depositing at 75 °C in rev-vdW-DF2. Only bare C atoms and chains become graphite, so any other fragments can jam the face, and delay that by over 100 K.", "rev-vdW-DF2": 348.0, "r²SCAN+rVV10": 398.0}, {"member": "Ru(EtCp)(dmpd)", "note": "No temperature can be given in rev-vdW-DF2, r²SCAN+rVV10, optB88-vdW and RPBE. The precursor's carbon has no sink in the model's main runs, so any that stays shuts the face, and limits the growth by assumption. A lack of deposition by the precursor alone, or a window's upper end, is therefore no sign that it's stable. In the other limit, if its carbon can also become graphite with no barrier, which may be too easy, the precursor alone first goes on depositing at 250 °C in rev-vdW-DF2. Only bare C atoms and chains become graphite, so any other fragments can jam the face, and delay that by over 100 K."}, {"member": "Ru(EtCp)2", "note": "No temperature can be given in rev-vdW-DF2, r²SCAN+rVV10, optB88-vdW and RPBE. The precursor's carbon has no sink in the model's main runs, so any that stays shuts the face, and limits the growth by assumption. A lack of deposition by the precursor alone, or a window's upper end, is therefore no sign that it's stable. In the other limit, if its carbon can also become graphite with no barrier, which may be too easy, the precursor alone first goes on depositing at 250 °C in rev-vdW-DF2. Only bare C atoms and chains become graphite, so any other fragments can jam the face, and delay that by over 100 K."}, {"member": "Ru(Me-amd)2(CO)2", "note": "No temperature can be given in rev-vdW-DF2, r²SCAN+rVV10, optB88-vdW and RPBE. As the precursor lands, a ligand already lets go of much of its hold on the metal, so its binding includes that, and its first barriers aren't those of the whole molecule. Whether a search finds such a form is partly chance, and can make similar precursors' binding differ by over 2 eV. The precursor's carbon has no sink in the model's main runs, so any that stays shuts the face, and limits the growth by assumption. A lack of deposition by the precursor alone, or a window's upper end, is therefore no sign that it's stable. In the other limit, if its carbon can also become graphite with no barrier, which may be too easy, the precursor alone first goes on depositing at 175 °C in rev-vdW-DF2. Only bare C atoms and chains become graphite, so any other fragments can jam the face, and delay that by over 100 K."}, {"member": "Ru(MeCp)2", "note": "No temperature can be given in rev-vdW-DF2, r²SCAN+rVV10, optB88-vdW and RPBE. The precursor's carbon has no sink in the model's main runs, so any that stays shuts the face, and limits the growth by assumption. A lack of deposition by the precursor alone, or a window's upper end, is therefore no sign that it's stable. In the other limit, if its carbon can also become graphite with no barrier, which may be too easy, the precursor alone first goes on depositing at 375 °C in rev-vdW-DF2. Only bare C atoms and chains become graphite, so any other fragments can jam the face, and delay that by over 100 K."}, {"member": "Ru(PF3)5", "note": "None up to 923 K in rev-vdW-DF2 and RPBE.", "r²SCAN+rVV10": 748.0, "optB88-vdW": 648.0}, {"member": "Ru(PhEt)(chd)", "note": "No temperature can be given in rev-vdW-DF2, r²SCAN+rVV10 and RPBE. The precursor's carbon has no sink in the model's main runs, so any that stays shuts the face, and limits the growth by assumption. A lack of deposition by the precursor alone, or a window's upper end, is therefore no sign that it's stable. In the other limit, if its carbon can also become graphite with no barrier, which may be too easy, the precursor alone first goes on depositing at 225 °C in rev-vdW-DF2. Only bare C atoms and chains become graphite, so any other fragments can jam the face, and delay that by over 100 K.", "optB88-vdW": 773.0}, {"member": "Ru(acac)2(CO)2", "note": "No temperature can be given in rev-vdW-DF2, r²SCAN+rVV10, optB88-vdW and RPBE. The precursor's carbon has no sink in the model's main runs, so any that stays shuts the face, and limits the growth by assumption. A lack of deposition by the precursor alone, or a window's upper end, is therefore no sign that it's stable. In the other limit, if its carbon can also become graphite with no barrier, which may be too easy, the precursor alone first goes on depositing at 175 °C in rev-vdW-DF2. Only bare C atoms and chains become graphite, so any other fragments can jam the face, and delay that by over 100 K."}, {"member": "Ru(acac)3", "note": "No temperature can be given in rev-vdW-DF2, r²SCAN+rVV10, optB88-vdW and RPBE. The precursor's carbon has no sink in the model's main runs, so any that stays shuts the face, and limits the growth by assumption. A lack of deposition by the precursor alone, or a window's upper end, is therefore no sign that it's stable. In the other limit, if its carbon can also become graphite with no barrier, which may be too easy, the precursor alone first goes on depositing at 175 °C in rev-vdW-DF2. Only bare C atoms and chains become graphite, so any other fragments can jam the face, and delay that by over 100 K."}, {"member": "Ru(chd)(CO)3", "note": "The precursor's carbon has no sink in the model's main runs, so any that stays shuts the face, and limits the growth by assumption. A lack of deposition by the precursor alone, or a window's upper end, is therefore no sign that it's stable. In the other limit, if its carbon can also become graphite with no barrier, which may be too easy, the precursor alone first goes on depositing at 100 °C in rev-vdW-DF2. Only bare C atoms and chains become graphite, so any other fragments can jam the face, and delay that by over 100 K.", "optB88-vdW": 348.0}, {"member": "Ru(cod)(CO)3", "note": "No temperature can be given in rev-vdW-DF2, r²SCAN+rVV10 and RPBE. The precursor's carbon has no sink in the model's main runs, so any that stays shuts the face, and limits the growth by assumption. A lack of deposition by the precursor alone, or a window's upper end, is therefore no sign that it's stable. In the other limit, if its carbon can also become graphite with no barrier, which may be too easy, the precursor alone first goes on depositing at 325 °C in rev-vdW-DF2. Only bare C atoms and chains become graphite, so any other fragments can jam the face, and delay that by over 100 K.", "optB88-vdW": 923.0}, {"member": "Ru(cymene)(chd)", "note": "No temperature can be given in rev-vdW-DF2, r²SCAN+rVV10, optB88-vdW and RPBE. The precursor's carbon has no sink in the model's main runs, so any that stays shuts the face, and limits the growth by assumption. A lack of deposition by the precursor alone, or a window's upper end, is therefore no sign that it's stable. In the other limit, if its carbon can also become graphite with no barrier, which may be too easy, the precursor alone first goes on depositing at 250 °C in rev-vdW-DF2. Only bare C atoms and chains become graphite, so any other fragments can jam the face, and delay that by over 100 K."}, {"member": "Ru(cymene)(tmm)", "note": "No temperature can be given in rev-vdW-DF2, r²SCAN+rVV10, optB88-vdW and RPBE. The precursor's carbon has no sink in the model's main runs, so any that stays shuts the face, and limits the growth by assumption. A lack of deposition by the precursor alone, or a window's upper end, is therefore no sign that it's stable. In the other limit, if its carbon can also become graphite with no barrier, which may be too easy, the precursor alone first goes on depositing at 250 °C in rev-vdW-DF2. Only bare C atoms and chains become graphite, so any other fragments can jam the face, and delay that by over 100 K."}, {"member": "Ru(dmbd)(CO)3", "note": "No temperature can be given in RPBE. With shared crowding, 673 K. The precursor's carbon has no sink in the model's main runs, so any that stays shuts the face, and limits the growth by assumption. A lack of deposition by the precursor alone, or a window's upper end, is therefore no sign that it's stable. In the other limit, if its carbon can also become graphite with no barrier, which may be too easy, the precursor alone first goes on depositing at 275 °C in rev-vdW-DF2. Only bare C atoms and chains become graphite, so any other fragments can jam the face, and delay that by over 100 K.", "rev-vdW-DF2": 698.0, "r²SCAN+rVV10": 723.0, "optB88-vdW": 673.0}, {"member": "Ru(dmpd)2", "note": "No temperature can be given in rev-vdW-DF2, r²SCAN+rVV10, optB88-vdW and RPBE. The precursor's carbon has no sink in the model's main runs, so any that stays shuts the face, and limits the growth by assumption. A lack of deposition by the precursor alone, or a window's upper end, is therefore no sign that it's stable. In the other limit, if its carbon can also become graphite with no barrier, which may be too easy, the precursor alone first goes on depositing at 200 °C in rev-vdW-DF2. Only bare C atoms and chains become graphite, so any other fragments can jam the face, and delay that by over 100 K."}, {"member": "Ru(hfac)2(CO)2", "note": "No temperature can be given in rev-vdW-DF2, r²SCAN+rVV10, optB88-vdW and RPBE. The precursor's carbon has no sink in the model's main runs, so any that stays shuts the face, and limits the growth by assumption. A lack of deposition by the precursor alone, or a window's upper end, is therefore no sign that it's stable. In the other limit, if its carbon can also become graphite with no barrier, which may be too easy, the precursor alone still stops up to 650 °C in rev-vdW-DF2. Other residues, or fragments that don't reach bare C, can still shut the face, so that is no sign of stability either."}, {"member": "Ru(tmm)(CO)3", "note": "No temperature can be given in RPBE. With shared crowding, 598 K. The precursor's carbon has no sink in the model's main runs, so any that stays shuts the face, and limits the growth by assumption. A lack of deposition by the precursor alone, or a window's upper end, is therefore no sign that it's stable. In the other limit, if its carbon can also become graphite with no barrier, which may be too easy, the precursor alone first goes on depositing at 300 °C in rev-vdW-DF2. Only bare C atoms and chains become graphite, so any other fragments can jam the face, and delay that by over 100 K.", "rev-vdW-DF2": 623.0, "r²SCAN+rVV10": 648.0, "optB88-vdW": 598.0}, {"member": "Ru3(CO)12", "note": "Perhaps lower in RPBE. The precursor's carbon has no sink in the model's main runs, so any that stays shuts the face, and limits the growth by assumption. A lack of deposition by the precursor alone, or a window's upper end, is therefore no sign that it's stable. In the other limit, if its carbon can also become graphite with no barrier, which may be too easy, the precursor alone first goes on depositing at 100 °C in rev-vdW-DF2. Only bare C atoms and chains become graphite, so any other fragments can jam the face, and delay that by over 100 K.", "r²SCAN+rVV10": 398.0, "optB88-vdW": 348.0}, {"member": "RuCl4", "note": "RuCl3 (which is assumed to be as volatile as RuI3) leaves as fast as its vapour pressure in the model allows at 400 to 575 °C in rev-vdW-DF2; 350 to 600 °C in r²SCAN+rVV10; 425 to 625 °C in optB88-vdW. That rate is an upper bound, and the pressure can be several powers of ten off, so any etching, onset or end of growth there is unsure. Each functional takes free RuCl4 at its own lowest spin, with 0 unpaired electrons in rev-vdW-DF2, but 4 in r²SCAN+rVV10. On the face they all began from rev-vdW-DF2's spin, so one that favours another may bind it too weakly, by up to several tenths of an eV.", "rev-vdW-DF2": 498.0, "r²SCAN+rVV10": 573.0, "optB88-vdW": 498.0, "RPBE": 698.0}, {"member": "RuCp2", "note": "No temperature can be given in rev-vdW-DF2, r²SCAN+rVV10, optB88-vdW and RPBE. The precursor's carbon has no sink in the model's main runs, so any that stays shuts the face, and limits the growth by assumption. A lack of deposition by the precursor alone, or a window's upper end, is therefore no sign that it's stable. In the other limit, if its carbon can also become graphite with no barrier, which may be too easy, the precursor alone first goes on depositing at 375 °C in rev-vdW-DF2. Only bare C atoms and chains become graphite, so any other fragments can jam the face, and delay that by over 100 K."}, {"member": "RuF5", "note": "None up to 923 K in rev-vdW-DF2, r²SCAN+rVV10, optB88-vdW and RPBE. RuF4 (which is assumed to be as volatile as RhF4) leaves as fast as its vapour pressure in the model allows at 150 °C in optB88-vdW. That rate is an upper bound, and the pressure can be several powers of ten off, so any etching, onset or end of growth there is unsure."}, {"member": "RuH2(PF3)4", "note": "None up to 923 K in RPBE. Perhaps lower in rev-vdW-DF2, r²SCAN+rVV10 and optB88-vdW."}, {"member": "RuO4", "note": "None up to 923 K in rev-vdW-DF2 and RPBE. RuO3 leaves as fast as its vapour pressure in the model allows at 425 to 650 °C in rev-vdW-DF2; 625 to 650 °C in r²SCAN+rVV10; 450 to 650 °C in optB88-vdW. That rate is an upper bound, and the pressure can be several powers of ten off, so any etching, onset or end of growth there is unsure.", "r²SCAN+rVV10": 823.0, "optB88-vdW": 898.0}, {"member": "RuOF4", "note": "None up to 923 K in rev-vdW-DF2, r²SCAN+rVV10, optB88-vdW and RPBE. RuF4 (which is assumed to be as volatile as RhF4) leaves as fast as its vapour pressure in the model allows at 100 °C in rev-vdW-DF2; 175 °C in r²SCAN+rVV10. That rate is an upper bound, and the pressure can be several powers of ten off, so any etching, onset or end of growth there is unsure."}, {"member": "[RuCl2(CO)3]2", "note": "The precursor's carbon has no sink in the model's main runs, so any that stays shuts the face, and limits the growth by assumption. A lack of deposition by the precursor alone, or a window's upper end, is therefore no sign that it's stable. In the other limit, if its carbon can also become graphite with no barrier, which may be too easy, the precursor alone first goes on depositing at 300 °C in rev-vdW-DF2. Only bare C atoms and chains become graphite, so any other fragments can jam the face, and delay that by over 100 K. RuCl3 (which is assumed to be as volatile as RuI3) leaves as fast as its vapour pressure in the model allows at 425 to 475 °C in rev-vdW-DF2; 375 to 550 °C in r²SCAN+rVV10; 425 to 525 °C in optB88-vdW. That rate is an upper bound, and the pressure can be several powers of ten off, so any etching, onset or end of growth there is unsure.", "rev-vdW-DF2": 573.0, "r²SCAN+rVV10": 623.0, "optB88-vdW": 598.0, "RPBE": 623.0}]}, {"quantity": "the lowest temperature at which one dose of the precursor by itself leaves a C atom a nm² in broken ligands, in K", "methods_and_checks": ["Our own mean-field simulations of thermal ALD on one face of the film, every 25 °C from 50 to 650 °C, with rate constants from plane-wave DFT: rev-vdW-DF2's structures and vibrations, and each functional's single points. Doses are 10 Pa of the precursor for 2 s and 100 Pa of each co-reactant for 10 s. optB88-vdW is close kin to rev-vdW-DF2, and RPBE has no dispersion, which can give a molecule a false barrier to landing. The model has only the film's own surface and buries free carbon only where a quantity says so, so it can miss the decomposition that ends a real window. It assumes that by-products never return, so that an uphill cycle can run, that a dose of Si or B limits itself, and that just one layer of a compound film can react in a cycle, and mixes freely. It also assumes that H and a co-reactant's own species don't crowd the precursor's, though in DFT's layers they do. Many windows rest on that, so a note gives rev-vdW-DF2's value with shared crowding where it differs. Each cycle has its own list of steps, whose choice can change a carbon-bearing precursor's growth hundreds of times, and decide whether there is any. A full layer can jam, since a step's products need their whole size in it, which can give a false lack of growth. Growth can be very sensitive to those sizes: making one residue 7% smaller cut one cycle's a hundredfold, and giving fragments that differ only in H their own sizes, in place of one, moved some onsets by over 200 K, in several functionals alike. Growth counts as the film's where it's near its composition, the precursor doesn't go on depositing with its residues, and no one foreign solid stays favoured, with over one atom a nm² of its foreign elements on the face, through all the doses (in unlimited growth, the precursor's) of the last cycle, or of most of the last ones where they swing. One usually is after some dose, so a real film may be impure. Growth doesn't count as self-limited where a longer dose of the precursor, or of a co-reactant with Al or Zn, was found to raise the deposit steeply, to several layers. All four functionals put every checked deposition from a halide, a carbonyl or RuO4 too far uphill, by about half of its enthalpy's mean size, so a lack of growth, or etching, may be false even where they agree. This model missed our pass mark against published processes (70% of each outcome right, and temperatures within 50 K, better than guessing their median and 75% in order). So did an earlier version, whose cases guided its changes. It ran at its own doses, on flat faces, and is fitted to no case, but wasn't built blind to any. Growth counted, self-limited or not, at any temperature that the paper tried, unless one foreign solid stayed favoured. The figures are rev-vdW-DF2's. Its new cases are too few for a pass. Of 6 processes that grew the metal, it grew it in 3, but all of those are just old cases with one more dose. In 6 that grew an oxide or a nitride, it grew no metal, but nothing else either. For 7 precursors, its temperatures of decomposition were a mean 219 K from the published ones (42% of the absolute temperature; +162 K with its sign), or 120 K (23%; +40 K) if their carbon can become graphite, against 85 K for guessing their median. Many of the published ones are only upper bounds, and one is disputed. On the old cases, which are no test of the changes, it grew the metal in 19 of the 24 that did (RPBE in 4, and rev-vdW-DF2 in 2 if every adsorbate crowds every other), and wrongly in 3 of the 11 that didn't. It was off by 78 K (16%; +58 K) in 18 lowest reported temperatures of growth, against 47 K for guessing, and by 267 K (50%; +255 K) in 8 of decomposition, or 126 K (24%; +37 K) with graphite, against 86 K. Temperatures outside 50 to 650 °C count as those ends, and without graphite 9 of the 15 precursors didn't decompose below 650 °C. Most of the processes that grew the metal burn the ligands of Ru, Rh or Ir, and none confirms the model's growth from a chloride, or of a silicide or an aluminide. The model also missed our pass mark on published processes for Co, Cu, Ni, Pt, W and four nitrides, with no silicide or aluminide among them. They were listed beforehand, but the model was then changed after runs on closely related cycles, and a few weren't calculated. In rev-vdW-DF2 it grew the metal in 13 of 15 that did (7 if every adsorbate crowds every other, and 4 in RPBE), though two of those were only a Cu precursor's own decomposition. The count stayed at 13 until more of nitrogen's steps were added, which made it 14, but that came after these results had been seen, so the gain is no test. It grew the metal in just 2 of 12 more that had been set aside as poorer tests. It grew a conducting nitride in 2 of 10 that did, and only from 450 °C. Of 28 that gave an oxide, another nitride or nothing, it wrongly grew the conductor in 11 (4 with that crowding), and nothing in 14. With O₂ or O₃ as the only co-reactant, all 12 processes of Co, Cu, Ni and W really gave oxides, but it gave the metal in 7. It was off by a mean 122 K (23% of the absolute temperature; +89 K with its sign) in 11 lowest reported temperatures of growth, most of all on the nitrides, against 79 K for guessing their median. In 11 temperatures of decomposition, many only bounds and none on Cu or Ni, it was off by 264 K (51%; +264 K), or 135 K (26%; +84 K) with graphite, against 66 K. Those figures count as 650 °C the 2 that didn't grow below that, and the 7 that didn't decompose (1 with graphite)."], "members": [{"member": "Ru(C2H5)Cp(CO)2", "note": "Perhaps lower in rev-vdW-DF2, r²SCAN+rVV10, optB88-vdW and RPBE. The precursor's carbon has no sink in the model's main runs, so any that stays shuts the face, and limits the growth by assumption. A lack of deposition by the precursor alone, or a window's upper end, is therefore no sign that it's stable. In the other limit, if its carbon can also become graphite with no barrier, which may be too easy, the precursor alone first goes on depositing at 375 °C in rev-vdW-DF2. Only bare C atoms and chains become graphite, so any other fragments can jam the face, and delay that by over 100 K."}, {"member": "Ru(C6H6)(chd)", "note": "None up to 923 K in RPBE. Perhaps lower in rev-vdW-DF2, r²SCAN+rVV10 and optB88-vdW. The precursor's carbon has no sink in the model's main runs, so any that stays shuts the face, and limits the growth by assumption. A lack of deposition by the precursor alone, or a window's upper end, is therefore no sign that it's stable. In the other limit, if its carbon can also become graphite with no barrier, which may be too easy, the precursor alone first goes on depositing at 50 °C in rev-vdW-DF2. Only bare C atoms and chains become graphite, so any other fragments can jam the face, and delay that by over 100 K."}, {"member": "Ru(C6H6)(tmm)", "note": "None up to 923 K in RPBE. Perhaps lower in rev-vdW-DF2, r²SCAN+rVV10 and optB88-vdW. The precursor's carbon has no sink in the model's main runs, so any that stays shuts the face, and limits the growth by assumption. A lack of deposition by the precursor alone, or a window's upper end, is therefore no sign that it's stable. In the other limit, if its carbon can also become graphite with no barrier, which may be too easy, the precursor alone first goes on depositing at 275 °C in rev-vdW-DF2. Only bare C atoms and chains become graphite, so any other fragments can jam the face, and delay that by over 100 K."}, {"member": "Ru(CH2CHCH2)2(cod)", "note": "None up to 923 K in RPBE. Perhaps lower in rev-vdW-DF2, r²SCAN+rVV10 and optB88-vdW. The precursor's carbon has no sink in the model's main runs, so any that stays shuts the face, and limits the growth by assumption. A lack of deposition by the precursor alone, or a window's upper end, is therefore no sign that it's stable. In the other limit, if its carbon can also become graphite with no barrier, which may be too easy, the precursor alone first goes on depositing at 350 °C in rev-vdW-DF2. Only bare C atoms and chains become graphite, so any other fragments can jam the face, and delay that by over 100 K."}, {"member": "Ru(CH2CHCHCH2)(CO)3", "note": "Perhaps lower in rev-vdW-DF2, r²SCAN+rVV10, optB88-vdW and RPBE. As the precursor lands, a ligand already lets go of much of its hold on the metal, so its binding includes that, and its first barriers aren't those of the whole molecule. Whether a search finds such a form is partly chance, and can make similar precursors' binding differ by over 2 eV. The precursor's carbon has no sink in the model's main runs, so any that stays shuts the face, and limits the growth by assumption. A lack of deposition by the precursor alone, or a window's upper end, is therefore no sign that it's stable. In the other limit, if its carbon can also become graphite with no barrier, which may be too easy, the precursor alone first goes on depositing at 250 °C in rev-vdW-DF2. Only bare C atoms and chains become graphite, so any other fragments can jam the face, and delay that by over 100 K."}, {"member": "Ru(CH2CHCHCH2)(PhEt)", "note": "Perhaps lower in rev-vdW-DF2, r²SCAN+rVV10, optB88-vdW and RPBE. As the precursor lands, a ligand already lets go of much of its hold on the metal, so its binding includes that, and its first barriers aren't those of the whole molecule. Whether a search finds such a form is partly chance, and can make similar precursors' binding differ by over 2 eV. The precursor's carbon has no sink in the model's main runs, so any that stays shuts the face, and limits the growth by assumption. A lack of deposition by the precursor alone, or a window's upper end, is therefore no sign that it's stable. In the other limit, if its carbon can also become graphite with no barrier, which may be too easy, the precursor alone first goes on depositing at 200 °C in rev-vdW-DF2. Only bare C atoms and chains become graphite, so any other fragments can jam the face, and delay that by over 100 K."}, {"member": "Ru(CH3)Cp(CO)2", "note": "Perhaps lower in rev-vdW-DF2, r²SCAN+rVV10, optB88-vdW and RPBE. The precursor's carbon has no sink in the model's main runs, so any that stays shuts the face, and limits the growth by assumption. A lack of deposition by the precursor alone, or a window's upper end, is therefore no sign that it's stable. In the other limit, if its carbon can also become graphite with no barrier, which may be too easy, the precursor alone first goes on depositing at 400 °C in rev-vdW-DF2. Only bare C atoms and chains become graphite, so any other fragments can jam the face, and delay that by over 100 K."}, {"member": "Ru(CO)5", "note": "None up to 923 K in RPBE. The precursor's carbon has no sink in the model's main runs, so any that stays shuts the face, and limits the growth by assumption. A lack of deposition by the precursor alone, or a window's upper end, is therefore no sign that it's stable. In the other limit, if its carbon can also become graphite with no barrier, which may be too easy, the precursor alone first goes on depositing at 75 °C in rev-vdW-DF2. Only bare C atoms and chains become graphite, so any other fragments can jam the face, and delay that by over 100 K.", "rev-vdW-DF2": 848.0, "r²SCAN+rVV10": 898.0, "optB88-vdW": 848.0}, {"member": "Ru(EtCp)(dmpd)", "note": "None up to 923 K in RPBE. Perhaps lower in rev-vdW-DF2, r²SCAN+rVV10 and optB88-vdW. The precursor's carbon has no sink in the model's main runs, so any that stays shuts the face, and limits the growth by assumption. A lack of deposition by the precursor alone, or a window's upper end, is therefore no sign that it's stable. In the other limit, if its carbon can also become graphite with no barrier, which may be too easy, the precursor alone first goes on depositing at 250 °C in rev-vdW-DF2. Only bare C atoms and chains become graphite, so any other fragments can jam the face, and delay that by over 100 K."}, {"member": "Ru(EtCp)2", "note": "None up to 923 K in RPBE. Perhaps lower in rev-vdW-DF2, r²SCAN+rVV10 and optB88-vdW. The precursor's carbon has no sink in the model's main runs, so any that stays shuts the face, and limits the growth by assumption. A lack of deposition by the precursor alone, or a window's upper end, is therefore no sign that it's stable. In the other limit, if its carbon can also become graphite with no barrier, which may be too easy, the precursor alone first goes on depositing at 250 °C in rev-vdW-DF2. Only bare C atoms and chains become graphite, so any other fragments can jam the face, and delay that by over 100 K."}, {"member": "Ru(Me-amd)2(CO)2", "note": "Perhaps lower in rev-vdW-DF2, r²SCAN+rVV10, optB88-vdW and RPBE. As the precursor lands, a ligand already lets go of much of its hold on the metal, so its binding includes that, and its first barriers aren't those of the whole molecule. Whether a search finds such a form is partly chance, and can make similar precursors' binding differ by over 2 eV. The precursor's carbon has no sink in the model's main runs, so any that stays shuts the face, and limits the growth by assumption. A lack of deposition by the precursor alone, or a window's upper end, is therefore no sign that it's stable. In the other limit, if its carbon can also become graphite with no barrier, which may be too easy, the precursor alone first goes on depositing at 175 °C in rev-vdW-DF2. Only bare C atoms and chains become graphite, so any other fragments can jam the face, and delay that by over 100 K."}, {"member": "Ru(MeCp)2", "note": "None up to 923 K in RPBE. Perhaps lower in rev-vdW-DF2, r²SCAN+rVV10 and optB88-vdW. The precursor's carbon has no sink in the model's main runs, so any that stays shuts the face, and limits the growth by assumption. A lack of deposition by the precursor alone, or a window's upper end, is therefore no sign that it's stable. In the other limit, if its carbon can also become graphite with no barrier, which may be too easy, the precursor alone first goes on depositing at 375 °C in rev-vdW-DF2. Only bare C atoms and chains become graphite, so any other fragments can jam the face, and delay that by over 100 K."}, {"member": "Ru(PhEt)(chd)", "note": "None up to 923 K in RPBE. Perhaps lower in rev-vdW-DF2, r²SCAN+rVV10 and optB88-vdW. The precursor's carbon has no sink in the model's main runs, so any that stays shuts the face, and limits the growth by assumption. A lack of deposition by the precursor alone, or a window's upper end, is therefore no sign that it's stable. In the other limit, if its carbon can also become graphite with no barrier, which may be too easy, the precursor alone first goes on depositing at 225 °C in rev-vdW-DF2. Only bare C atoms and chains become graphite, so any other fragments can jam the face, and delay that by over 100 K."}, {"member": "Ru(acac)2(CO)2", "note": "None up to 923 K in RPBE. Perhaps lower in rev-vdW-DF2, r²SCAN+rVV10 and optB88-vdW. The precursor's carbon has no sink in the model's main runs, so any that stays shuts the face, and limits the growth by assumption. A lack of deposition by the precursor alone, or a window's upper end, is therefore no sign that it's stable. In the other limit, if its carbon can also become graphite with no barrier, which may be too easy, the precursor alone first goes on depositing at 175 °C in rev-vdW-DF2. Only bare C atoms and chains become graphite, so any other fragments can jam the face, and delay that by over 100 K."}, {"member": "Ru(acac)3", "note": "None up to 923 K in RPBE. Perhaps lower in rev-vdW-DF2, r²SCAN+rVV10 and optB88-vdW. The precursor's carbon has no sink in the model's main runs, so any that stays shuts the face, and limits the growth by assumption. A lack of deposition by the precursor alone, or a window's upper end, is therefore no sign that it's stable. In the other limit, if its carbon can also become graphite with no barrier, which may be too easy, the precursor alone first goes on depositing at 175 °C in rev-vdW-DF2. Only bare C atoms and chains become graphite, so any other fragments can jam the face, and delay that by over 100 K."}, {"member": "Ru(chd)(CO)3", "note": "With shared crowding, 623 K. The precursor's carbon has no sink in the model's main runs, so any that stays shuts the face, and limits the growth by assumption. A lack of deposition by the precursor alone, or a window's upper end, is therefore no sign that it's stable. In the other limit, if its carbon can also become graphite with no barrier, which may be too easy, the precursor alone first goes on depositing at 100 °C in rev-vdW-DF2. Only bare C atoms and chains become graphite, so any other fragments can jam the face, and delay that by over 100 K.", "rev-vdW-DF2": 598.0, "r²SCAN+rVV10": 623.0, "optB88-vdW": 573.0}, {"member": "Ru(cod)(CO)3", "note": "Perhaps lower in rev-vdW-DF2, r²SCAN+rVV10, optB88-vdW and RPBE. The precursor's carbon has no sink in the model's main runs, so any that stays shuts the face, and limits the growth by assumption. A lack of deposition by the precursor alone, or a window's upper end, is therefore no sign that it's stable. In the other limit, if its carbon can also become graphite with no barrier, which may be too easy, the precursor alone first goes on depositing at 325 °C in rev-vdW-DF2. Only bare C atoms and chains become graphite, so any other fragments can jam the face, and delay that by over 100 K."}, {"member": "Ru(cymene)(chd)", "note": "None up to 923 K in RPBE. Perhaps lower in rev-vdW-DF2, r²SCAN+rVV10 and optB88-vdW. The precursor's carbon has no sink in the model's main runs, so any that stays shuts the face, and limits the growth by assumption. A lack of deposition by the precursor alone, or a window's upper end, is therefore no sign that it's stable. In the other limit, if its carbon can also become graphite with no barrier, which may be too easy, the precursor alone first goes on depositing at 250 °C in rev-vdW-DF2. Only bare C atoms and chains become graphite, so any other fragments can jam the face, and delay that by over 100 K."}, {"member": "Ru(cymene)(tmm)", "note": "None up to 923 K in RPBE. Perhaps lower in rev-vdW-DF2, r²SCAN+rVV10 and optB88-vdW. The precursor's carbon has no sink in the model's main runs, so any that stays shuts the face, and limits the growth by assumption. A lack of deposition by the precursor alone, or a window's upper end, is therefore no sign that it's stable. In the other limit, if its carbon can also become graphite with no barrier, which may be too easy, the precursor alone first goes on depositing at 250 °C in rev-vdW-DF2. Only bare C atoms and chains become graphite, so any other fragments can jam the face, and delay that by over 100 K."}, {"member": "Ru(dmbd)(CO)3", "note": "Perhaps lower in rev-vdW-DF2, r²SCAN+rVV10, optB88-vdW and RPBE. The precursor's carbon has no sink in the model's main runs, so any that stays shuts the face, and limits the growth by assumption. A lack of deposition by the precursor alone, or a window's upper end, is therefore no sign that it's stable. In the other limit, if its carbon can also become graphite with no barrier, which may be too easy, the precursor alone first goes on depositing at 275 °C in rev-vdW-DF2. Only bare C atoms and chains become graphite, so any other fragments can jam the face, and delay that by over 100 K."}, {"member": "Ru(dmpd)2", "note": "None up to 923 K in RPBE. Perhaps lower in rev-vdW-DF2, r²SCAN+rVV10 and optB88-vdW. The precursor's carbon has no sink in the model's main runs, so any that stays shuts the face, and limits the growth by assumption. A lack of deposition by the precursor alone, or a window's upper end, is therefore no sign that it's stable. In the other limit, if its carbon can also become graphite with no barrier, which may be too easy, the precursor alone first goes on depositing at 200 °C in rev-vdW-DF2. Only bare C atoms and chains become graphite, so any other fragments can jam the face, and delay that by over 100 K."}, {"member": "Ru(hfac)2(CO)2", "note": "None up to 923 K in RPBE. Perhaps lower in optB88-vdW. The precursor's carbon has no sink in the model's main runs, so any that stays shuts the face, and limits the growth by assumption. A lack of deposition by the precursor alone, or a window's upper end, is therefore no sign that it's stable. In the other limit, if its carbon can also become graphite with no barrier, which may be too easy, the precursor alone still stops up to 650 °C in rev-vdW-DF2. Other residues, or fragments that don't reach bare C, can still shut the face, so that is no sign of stability either.", "rev-vdW-DF2": 348.0}, {"member": "Ru(tmm)(CO)3", "note": "Perhaps lower in rev-vdW-DF2, r²SCAN+rVV10, optB88-vdW and RPBE. The precursor's carbon has no sink in the model's main runs, so any that stays shuts the face, and limits the growth by assumption. A lack of deposition by the precursor alone, or a window's upper end, is therefore no sign that it's stable. In the other limit, if its carbon can also become graphite with no barrier, which may be too easy, the precursor alone first goes on depositing at 300 °C in rev-vdW-DF2. Only bare C atoms and chains become graphite, so any other fragments can jam the face, and delay that by over 100 K."}, {"member": "Ru3(CO)12", "note": "None up to 923 K in RPBE. The precursor's carbon has no sink in the model's main runs, so any that stays shuts the face, and limits the growth by assumption. A lack of deposition by the precursor alone, or a window's upper end, is therefore no sign that it's stable. In the other limit, if its carbon can also become graphite with no barrier, which may be too easy, the precursor alone first goes on depositing at 100 °C in rev-vdW-DF2. Only bare C atoms and chains become graphite, so any other fragments can jam the face, and delay that by over 100 K.", "rev-vdW-DF2": 848.0, "r²SCAN+rVV10": 898.0, "optB88-vdW": 848.0}, {"member": "RuCp2", "note": "None up to 923 K in RPBE. Perhaps lower in rev-vdW-DF2, r²SCAN+rVV10 and optB88-vdW. The precursor's carbon has no sink in the model's main runs, so any that stays shuts the face, and limits the growth by assumption. A lack of deposition by the precursor alone, or a window's upper end, is therefore no sign that it's stable. In the other limit, if its carbon can also become graphite with no barrier, which may be too easy, the precursor alone first goes on depositing at 375 °C in rev-vdW-DF2. Only bare C atoms and chains become graphite, so any other fragments can jam the face, and delay that by over 100 K."}, {"member": "[RuCl2(CO)3]2", "note": "None up to 923 K in rev-vdW-DF2, r²SCAN+rVV10, optB88-vdW and RPBE. The precursor's carbon has no sink in the model's main runs, so any that stays shuts the face, and limits the growth by assumption. A lack of deposition by the precursor alone, or a window's upper end, is therefore no sign that it's stable. In the other limit, if its carbon can also become graphite with no barrier, which may be too easy, the precursor alone first goes on depositing at 300 °C in rev-vdW-DF2. Only bare C atoms and chains become graphite, so any other fragments can jam the face, and delay that by over 100 K. RuCl3 (which is assumed to be as volatile as RuI3) leaves as fast as its vapour pressure in the model allows at 425 to 475 °C in rev-vdW-DF2; 375 to 550 °C in r²SCAN+rVV10; 425 to 525 °C in optB88-vdW. That rate is an upper bound, and the pressure can be several powers of ten off, so any etching, onset or end of growth there is unsure."}]}, {"quantity": "the lowest temperature at which the precursor by itself goes on depositing if its carbon can also become graphite with no barrier, in K", "methods_and_checks": ["Our own mean-field simulations of thermal ALD on one face of the film, every 25 °C from 50 to 650 °C, with rate constants from plane-wave DFT: rev-vdW-DF2's structures and vibrations, and each functional's single points. Doses are 10 Pa of the precursor for 2 s and 100 Pa of each co-reactant for 10 s. optB88-vdW is close kin to rev-vdW-DF2, and RPBE has no dispersion, which can give a molecule a false barrier to landing. The model has only the film's own surface and buries free carbon only where a quantity says so, so it can miss the decomposition that ends a real window. It assumes that by-products never return, so that an uphill cycle can run, that a dose of Si or B limits itself, and that just one layer of a compound film can react in a cycle, and mixes freely. It also assumes that H and a co-reactant's own species don't crowd the precursor's, though in DFT's layers they do. Many windows rest on that, so a note gives rev-vdW-DF2's value with shared crowding where it differs. Each cycle has its own list of steps, whose choice can change a carbon-bearing precursor's growth hundreds of times, and decide whether there is any. A full layer can jam, since a step's products need their whole size in it, which can give a false lack of growth. Growth can be very sensitive to those sizes: making one residue 7% smaller cut one cycle's a hundredfold, and giving fragments that differ only in H their own sizes, in place of one, moved some onsets by over 200 K, in several functionals alike. Growth counts as the film's where it's near its composition, the precursor doesn't go on depositing with its residues, and no one foreign solid stays favoured, with over one atom a nm² of its foreign elements on the face, through all the doses (in unlimited growth, the precursor's) of the last cycle, or of most of the last ones where they swing. One usually is after some dose, so a real film may be impure. Growth doesn't count as self-limited where a longer dose of the precursor, or of a co-reactant with Al or Zn, was found to raise the deposit steeply, to several layers. All four functionals put every checked deposition from a halide, a carbonyl or RuO4 too far uphill, by about half of its enthalpy's mean size, so a lack of growth, or etching, may be false even where they agree. This model missed our pass mark against published processes (70% of each outcome right, and temperatures within 50 K, better than guessing their median and 75% in order). So did an earlier version, whose cases guided its changes. It ran at its own doses, on flat faces, and is fitted to no case, but wasn't built blind to any. Growth counted, self-limited or not, at any temperature that the paper tried, unless one foreign solid stayed favoured. The figures are rev-vdW-DF2's. Its new cases are too few for a pass. Of 6 processes that grew the metal, it grew it in 3, but all of those are just old cases with one more dose. In 6 that grew an oxide or a nitride, it grew no metal, but nothing else either. For 7 precursors, its temperatures of decomposition were a mean 219 K from the published ones (42% of the absolute temperature; +162 K with its sign), or 120 K (23%; +40 K) if their carbon can become graphite, against 85 K for guessing their median. Many of the published ones are only upper bounds, and one is disputed. On the old cases, which are no test of the changes, it grew the metal in 19 of the 24 that did (RPBE in 4, and rev-vdW-DF2 in 2 if every adsorbate crowds every other), and wrongly in 3 of the 11 that didn't. It was off by 78 K (16%; +58 K) in 18 lowest reported temperatures of growth, against 47 K for guessing, and by 267 K (50%; +255 K) in 8 of decomposition, or 126 K (24%; +37 K) with graphite, against 86 K. Temperatures outside 50 to 650 °C count as those ends, and without graphite 9 of the 15 precursors didn't decompose below 650 °C. Most of the processes that grew the metal burn the ligands of Ru, Rh or Ir, and none confirms the model's growth from a chloride, or of a silicide or an aluminide. The model also missed our pass mark on published processes for Co, Cu, Ni, Pt, W and four nitrides, with no silicide or aluminide among them. They were listed beforehand, but the model was then changed after runs on closely related cycles, and a few weren't calculated. In rev-vdW-DF2 it grew the metal in 13 of 15 that did (7 if every adsorbate crowds every other, and 4 in RPBE), though two of those were only a Cu precursor's own decomposition. The count stayed at 13 until more of nitrogen's steps were added, which made it 14, but that came after these results had been seen, so the gain is no test. It grew the metal in just 2 of 12 more that had been set aside as poorer tests. It grew a conducting nitride in 2 of 10 that did, and only from 450 °C. Of 28 that gave an oxide, another nitride or nothing, it wrongly grew the conductor in 11 (4 with that crowding), and nothing in 14. With O₂ or O₃ as the only co-reactant, all 12 processes of Co, Cu, Ni and W really gave oxides, but it gave the metal in 7. It was off by a mean 122 K (23% of the absolute temperature; +89 K with its sign) in 11 lowest reported temperatures of growth, most of all on the nitrides, against 79 K for guessing their median. In 11 temperatures of decomposition, many only bounds and none on Cu or Ni, it was off by 264 K (51%; +264 K), or 135 K (26%; +84 K) with graphite, against 66 K. Those figures count as 650 °C the 2 that didn't grow below that, and the 7 that didn't decompose (1 with graphite)."], "members": [{"member": "Ru(C2H5)Cp(CO)2", "note": "With shared crowding, 623 K. The precursor's carbon has no sink in the model's main runs, so any that stays shuts the face, and limits the growth by assumption. A lack of deposition by the precursor alone, or a window's upper end, is therefore no sign that it's stable. In the other limit, if its carbon can also become graphite with no barrier, which may be too easy, the precursor alone first goes on depositing at 375 °C in rev-vdW-DF2. Only bare C atoms and chains become graphite, so any other fragments can jam the face, and delay that by over 100 K.", "rev-vdW-DF2": 648.0, "r²SCAN+rVV10": 673.0, "optB88-vdW": 623.0, "RPBE": 573.0}, {"member": "Ru(C6H6)(chd)", "note": "No temperature can be given in RPBE. Perhaps lower in rev-vdW-DF2, r²SCAN+rVV10 and optB88-vdW. The precursor's carbon has no sink in the model's main runs, so any that stays shuts the face, and limits the growth by assumption. A lack of deposition by the precursor alone, or a window's upper end, is therefore no sign that it's stable. In the other limit, if its carbon can also become graphite with no barrier, which may be too easy, the precursor alone first goes on depositing at 50 °C in rev-vdW-DF2. Only bare C atoms and chains become graphite, so any other fragments can jam the face, and delay that by over 100 K."}, {"member": "Ru(C6H6)(tmm)", "note": "No temperature can be given in RPBE. The precursor's carbon has no sink in the model's main runs, so any that stays shuts the face, and limits the growth by assumption. A lack of deposition by the precursor alone, or a window's upper end, is therefore no sign that it's stable. In the other limit, if its carbon can also become graphite with no barrier, which may be too easy, the precursor alone first goes on depositing at 275 °C in rev-vdW-DF2. Only bare C atoms and chains become graphite, so any other fragments can jam the face, and delay that by over 100 K.", "rev-vdW-DF2": 548.0, "r²SCAN+rVV10": 523.0, "optB88-vdW": 548.0}, {"member": "Ru(CH2CHCH2)2(cod)", "note": "No temperature can be given in RPBE. The precursor's carbon has no sink in the model's main runs, so any that stays shuts the face, and limits the growth by assumption. A lack of deposition by the precursor alone, or a window's upper end, is therefore no sign that it's stable. In the other limit, if its carbon can also become graphite with no barrier, which may be too easy, the precursor alone first goes on depositing at 350 °C in rev-vdW-DF2. Only bare C atoms and chains become graphite, so any other fragments can jam the face, and delay that by over 100 K.", "rev-vdW-DF2": 623.0, "r²SCAN+rVV10": 648.0, "optB88-vdW": 598.0}, {"member": "Ru(CH2CHCHCH2)(CO)3", "note": "As the precursor lands, a ligand already lets go of much of its hold on the metal, so its binding includes that, and its first barriers aren't those of the whole molecule. Whether a search finds such a form is partly chance, and can make similar precursors' binding differ by over 2 eV. The precursor's carbon has no sink in the model's main runs, so any that stays shuts the face, and limits the growth by assumption. A lack of deposition by the precursor alone, or a window's upper end, is therefore no sign that it's stable. In the other limit, if its carbon can also become graphite with no barrier, which may be too easy, the precursor alone first goes on depositing at 250 °C in rev-vdW-DF2. Only bare C atoms and chains become graphite, so any other fragments can jam the face, and delay that by over 100 K.", "rev-vdW-DF2": 523.0, "r²SCAN+rVV10": 523.0, "optB88-vdW": 523.0, "RPBE": 448.0}, {"member": "Ru(CH2CHCHCH2)(PhEt)", "note": "As the precursor lands, a ligand already lets go of much of its hold on the metal, so its binding includes that, and its first barriers aren't those of the whole molecule. Whether a search finds such a form is partly chance, and can make similar precursors' binding differ by over 2 eV. The precursor's carbon has no sink in the model's main runs, so any that stays shuts the face, and limits the growth by assumption. A lack of deposition by the precursor alone, or a window's upper end, is therefore no sign that it's stable. In the other limit, if its carbon can also become graphite with no barrier, which may be too easy, the precursor alone first goes on depositing at 200 °C in rev-vdW-DF2. Only bare C atoms and chains become graphite, so any other fragments can jam the face, and delay that by over 100 K.", "rev-vdW-DF2": 473.0, "r²SCAN+rVV10": 498.0, "optB88-vdW": 523.0, "RPBE": 448.0}, {"member": "Ru(CH3)Cp(CO)2", "note": "With shared crowding, 648 K. The precursor's carbon has no sink in the model's main runs, so any that stays shuts the face, and limits the growth by assumption. A lack of deposition by the precursor alone, or a window's upper end, is therefore no sign that it's stable. In the other limit, if its carbon can also become graphite with no barrier, which may be too easy, the precursor alone first goes on depositing at 400 °C in rev-vdW-DF2. Only bare C atoms and chains become graphite, so any other fragments can jam the face, and delay that by over 100 K.", "rev-vdW-DF2": 673.0, "r²SCAN+rVV10": 723.0, "optB88-vdW": 673.0, "RPBE": 573.0}, {"member": "Ru(CO)5", "note": "Perhaps lower in optB88-vdW and RPBE. The precursor's carbon has no sink in the model's main runs, so any that stays shuts the face, and limits the growth by assumption. A lack of deposition by the precursor alone, or a window's upper end, is therefore no sign that it's stable. In the other limit, if its carbon can also become graphite with no barrier, which may be too easy, the precursor alone first goes on depositing at 75 °C in rev-vdW-DF2. Only bare C atoms and chains become graphite, so any other fragments can jam the face, and delay that by over 100 K.", "rev-vdW-DF2": 348.0, "r²SCAN+rVV10": 398.0}, {"member": "Ru(EtCp)(dmpd)", "note": "No temperature can be given in RPBE. The precursor's carbon has no sink in the model's main runs, so any that stays shuts the face, and limits the growth by assumption. A lack of deposition by the precursor alone, or a window's upper end, is therefore no sign that it's stable. In the other limit, if its carbon can also become graphite with no barrier, which may be too easy, the precursor alone first goes on depositing at 250 °C in rev-vdW-DF2. Only bare C atoms and chains become graphite, so any other fragments can jam the face, and delay that by over 100 K.", "rev-vdW-DF2": 523.0, "r²SCAN+rVV10": 548.0, "optB88-vdW": 523.0}, {"member": "Ru(EtCp)2", "note": "No temperature can be given in RPBE. With shared crowding, 548 K. The precursor's carbon has no sink in the model's main runs, so any that stays shuts the face, and limits the growth by assumption. A lack of deposition by the precursor alone, or a window's upper end, is therefore no sign that it's stable. In the other limit, if its carbon can also become graphite with no barrier, which may be too easy, the precursor alone first goes on depositing at 250 °C in rev-vdW-DF2. Only bare C atoms and chains become graphite, so any other fragments can jam the face, and delay that by over 100 K.", "rev-vdW-DF2": 523.0, "r²SCAN+rVV10": 523.0, "optB88-vdW": 523.0}, {"member": "Ru(Me-amd)2(CO)2", "note": "No temperature can be given in RPBE. As the precursor lands, a ligand already lets go of much of its hold on the metal, so its binding includes that, and its first barriers aren't those of the whole molecule. Whether a search finds such a form is partly chance, and can make similar precursors' binding differ by over 2 eV. The precursor's carbon has no sink in the model's main runs, so any that stays shuts the face, and limits the growth by assumption. A lack of deposition by the precursor alone, or a window's upper end, is therefore no sign that it's stable. In the other limit, if its carbon can also become graphite with no barrier, which may be too easy, the precursor alone first goes on depositing at 175 °C in rev-vdW-DF2. Only bare C atoms and chains become graphite, so any other fragments can jam the face, and delay that by over 100 K.", "rev-vdW-DF2": 448.0, "r²SCAN+rVV10": 473.0, "optB88-vdW": 448.0}, {"member": "Ru(MeCp)2", "note": "No temperature can be given in RPBE. The precursor's carbon has no sink in the model's main runs, so any that stays shuts the face, and limits the growth by assumption. A lack of deposition by the precursor alone, or a window's upper end, is therefore no sign that it's stable. In the other limit, if its carbon can also become graphite with no barrier, which may be too easy, the precursor alone first goes on depositing at 375 °C in rev-vdW-DF2. Only bare C atoms and chains become graphite, so any other fragments can jam the face, and delay that by over 100 K.", "rev-vdW-DF2": 648.0, "r²SCAN+rVV10": 698.0, "optB88-vdW": 648.0}, {"member": "Ru(PhEt)(chd)", "note": "No temperature can be given in RPBE. With shared crowding, 523 K. The precursor's carbon has no sink in the model's main runs, so any that stays shuts the face, and limits the growth by assumption. A lack of deposition by the precursor alone, or a window's upper end, is therefore no sign that it's stable. In the other limit, if its carbon can also become graphite with no barrier, which may be too easy, the precursor alone first goes on depositing at 225 °C in rev-vdW-DF2. Only bare C atoms and chains become graphite, so any other fragments can jam the face, and delay that by over 100 K.", "rev-vdW-DF2": 498.0, "r²SCAN+rVV10": 548.0, "optB88-vdW": 498.0}, {"member": "Ru(acac)2(CO)2", "note": "No temperature can be given in RPBE. The precursor's carbon has no sink in the model's main runs, so any that stays shuts the face, and limits the growth by assumption. A lack of deposition by the precursor alone, or a window's upper end, is therefore no sign that it's stable. In the other limit, if its carbon can also become graphite with no barrier, which may be too easy, the precursor alone first goes on depositing at 175 °C in rev-vdW-DF2. Only bare C atoms and chains become graphite, so any other fragments can jam the face, and delay that by over 100 K.", "rev-vdW-DF2": 448.0, "r²SCAN+rVV10": 473.0, "optB88-vdW": 423.0}, {"member": "Ru(acac)3", "note": "No temperature can be given in RPBE. The precursor's carbon has no sink in the model's main runs, so any that stays shuts the face, and limits the growth by assumption. A lack of deposition by the precursor alone, or a window's upper end, is therefore no sign that it's stable. In the other limit, if its carbon can also become graphite with no barrier, which may be too easy, the precursor alone first goes on depositing at 175 °C in rev-vdW-DF2. Only bare C atoms and chains become graphite, so any other fragments can jam the face, and delay that by over 100 K.", "rev-vdW-DF2": 448.0, "r²SCAN+rVV10": 498.0, "optB88-vdW": 448.0}, {"member": "Ru(chd)(CO)3", "note": "The precursor's carbon has no sink in the model's main runs, so any that stays shuts the face, and limits the growth by assumption. A lack of deposition by the precursor alone, or a window's upper end, is therefore no sign that it's stable. In the other limit, if its carbon can also become graphite with no barrier, which may be too easy, the precursor alone first goes on depositing at 100 °C in rev-vdW-DF2. Only bare C atoms and chains become graphite, so any other fragments can jam the face, and delay that by over 100 K.", "optB88-vdW": 348.0}, {"member": "Ru(cod)(CO)3", "note": "The precursor's carbon has no sink in the model's main runs, so any that stays shuts the face, and limits the growth by assumption. A lack of deposition by the precursor alone, or a window's upper end, is therefore no sign that it's stable. In the other limit, if its carbon can also become graphite with no barrier, which may be too easy, the precursor alone first goes on depositing at 325 °C in rev-vdW-DF2. Only bare C atoms and chains become graphite, so any other fragments can jam the face, and delay that by over 100 K.", "rev-vdW-DF2": 598.0, "r²SCAN+rVV10": 623.0, "optB88-vdW": 673.0, "RPBE": 698.0}, {"member": "Ru(cymene)(chd)", "note": "No temperature can be given in RPBE. The precursor's carbon has no sink in the model's main runs, so any that stays shuts the face, and limits the growth by assumption. A lack of deposition by the precursor alone, or a window's upper end, is therefore no sign that it's stable. In the other limit, if its carbon can also become graphite with no barrier, which may be too easy, the precursor alone first goes on depositing at 250 °C in rev-vdW-DF2. Only bare C atoms and chains become graphite, so any other fragments can jam the face, and delay that by over 100 K.", "rev-vdW-DF2": 523.0, "r²SCAN+rVV10": 573.0, "optB88-vdW": 498.0}, {"member": "Ru(cymene)(tmm)", "note": "No temperature can be given in RPBE. The precursor's carbon has no sink in the model's main runs, so any that stays shuts the face, and limits the growth by assumption. A lack of deposition by the precursor alone, or a window's upper end, is therefore no sign that it's stable. In the other limit, if its carbon can also become graphite with no barrier, which may be too easy, the precursor alone first goes on depositing at 250 °C in rev-vdW-DF2. Only bare C atoms and chains become graphite, so any other fragments can jam the face, and delay that by over 100 K.", "rev-vdW-DF2": 523.0, "r²SCAN+rVV10": 573.0, "optB88-vdW": 523.0}, {"member": "Ru(dmbd)(CO)3", "note": "With shared crowding, 573 K. The precursor's carbon has no sink in the model's main runs, so any that stays shuts the face, and limits the growth by assumption. A lack of deposition by the precursor alone, or a window's upper end, is therefore no sign that it's stable. In the other limit, if its carbon can also become graphite with no barrier, which may be too easy, the precursor alone first goes on depositing at 275 °C in rev-vdW-DF2. Only bare C atoms and chains become graphite, so any other fragments can jam the face, and delay that by over 100 K.", "rev-vdW-DF2": 548.0, "r²SCAN+rVV10": 548.0, "optB88-vdW": 548.0, "RPBE": 473.0}, {"member": "Ru(dmpd)2", "note": "No temperature can be given in RPBE. The precursor's carbon has no sink in the model's main runs, so any that stays shuts the face, and limits the growth by assumption. A lack of deposition by the precursor alone, or a window's upper end, is therefore no sign that it's stable. In the other limit, if its carbon can also become graphite with no barrier, which may be too easy, the precursor alone first goes on depositing at 200 °C in rev-vdW-DF2. Only bare C atoms and chains become graphite, so any other fragments can jam the face, and delay that by over 100 K.", "rev-vdW-DF2": 473.0, "r²SCAN+rVV10": 498.0, "optB88-vdW": 473.0}, {"member": "Ru(hfac)2(CO)2", "note": "No temperature can be given in rev-vdW-DF2, r²SCAN+rVV10, optB88-vdW and RPBE. The precursor's carbon has no sink in the model's main runs, so any that stays shuts the face, and limits the growth by assumption. A lack of deposition by the precursor alone, or a window's upper end, is therefore no sign that it's stable. In the other limit, if its carbon can also become graphite with no barrier, which may be too easy, the precursor alone still stops up to 650 °C in rev-vdW-DF2. Other residues, or fragments that don't reach bare C, can still shut the face, so that is no sign of stability either."}, {"member": "Ru(tmm)(CO)3", "note": "The precursor's carbon has no sink in the model's main runs, so any that stays shuts the face, and limits the growth by assumption. A lack of deposition by the precursor alone, or a window's upper end, is therefore no sign that it's stable. In the other limit, if its carbon can also become graphite with no barrier, which may be too easy, the precursor alone first goes on depositing at 300 °C in rev-vdW-DF2. Only bare C atoms and chains become graphite, so any other fragments can jam the face, and delay that by over 100 K.", "rev-vdW-DF2": 573.0, "r²SCAN+rVV10": 598.0, "optB88-vdW": 573.0, "RPBE": 473.0}, {"member": "Ru3(CO)12", "note": "Perhaps lower in RPBE. The precursor's carbon has no sink in the model's main runs, so any that stays shuts the face, and limits the growth by assumption. A lack of deposition by the precursor alone, or a window's upper end, is therefore no sign that it's stable. In the other limit, if its carbon can also become graphite with no barrier, which may be too easy, the precursor alone first goes on depositing at 100 °C in rev-vdW-DF2. Only bare C atoms and chains become graphite, so any other fragments can jam the face, and delay that by over 100 K.", "r²SCAN+rVV10": 398.0, "optB88-vdW": 348.0}, {"member": "RuCp2", "note": "No temperature can be given in RPBE. With shared crowding, 623 K. The precursor's carbon has no sink in the model's main runs, so any that stays shuts the face, and limits the growth by assumption. A lack of deposition by the precursor alone, or a window's upper end, is therefore no sign that it's stable. In the other limit, if its carbon can also become graphite with no barrier, which may be too easy, the precursor alone first goes on depositing at 375 °C in rev-vdW-DF2. Only bare C atoms and chains become graphite, so any other fragments can jam the face, and delay that by over 100 K.", "rev-vdW-DF2": 648.0, "r²SCAN+rVV10": 673.0, "optB88-vdW": 623.0}, {"member": "[RuCl2(CO)3]2", "note": "The precursor's carbon has no sink in the model's main runs, so any that stays shuts the face, and limits the growth by assumption. A lack of deposition by the precursor alone, or a window's upper end, is therefore no sign that it's stable. In the other limit, if its carbon can also become graphite with no barrier, which may be too easy, the precursor alone first goes on depositing at 300 °C in rev-vdW-DF2. Only bare C atoms and chains become graphite, so any other fragments can jam the face, and delay that by over 100 K. RuCl3 (which is assumed to be as volatile as RuI3) leaves as fast as its vapour pressure in the model allows at 425 to 475 °C in rev-vdW-DF2; 375 to 550 °C in r²SCAN+rVV10; 425 to 525 °C in optB88-vdW. That rate is an upper bound, and the pressure can be several powers of ten off, so any etching, onset or end of growth there is unsure.", "rev-vdW-DF2": 573.0, "r²SCAN+rVV10": 623.0, "optB88-vdW": 598.0, "RPBE": 623.0}]}, {"quantity": "the width of the film's window of self-limited growth up to 400 °C, in K (25 for each temperature in it)", "methods_and_checks": ["Our own mean-field simulations of thermal ALD on one face of the film, every 25 °C from 50 to 650 °C, with rate constants from plane-wave DFT: rev-vdW-DF2's structures and vibrations, and each functional's single points. Doses are 10 Pa of the precursor for 2 s and 100 Pa of each co-reactant for 10 s. optB88-vdW is close kin to rev-vdW-DF2, and RPBE has no dispersion, which can give a molecule a false barrier to landing. The model has only the film's own surface and buries free carbon only where a quantity says so, so it can miss the decomposition that ends a real window. It assumes that by-products never return, so that an uphill cycle can run, that a dose of Si or B limits itself, and that just one layer of a compound film can react in a cycle, and mixes freely. It also assumes that H and a co-reactant's own species don't crowd the precursor's, though in DFT's layers they do. Many windows rest on that, so a note gives rev-vdW-DF2's value with shared crowding where it differs. Each cycle has its own list of steps, whose choice can change a carbon-bearing precursor's growth hundreds of times, and decide whether there is any. A full layer can jam, since a step's products need their whole size in it, which can give a false lack of growth. Growth can be very sensitive to those sizes: making one residue 7% smaller cut one cycle's a hundredfold, and giving fragments that differ only in H their own sizes, in place of one, moved some onsets by over 200 K, in several functionals alike. Growth counts as the film's where it's near its composition, the precursor doesn't go on depositing with its residues, and no one foreign solid stays favoured, with over one atom a nm² of its foreign elements on the face, through all the doses (in unlimited growth, the precursor's) of the last cycle, or of most of the last ones where they swing. One usually is after some dose, so a real film may be impure. Growth doesn't count as self-limited where a longer dose of the precursor, or of a co-reactant with Al or Zn, was found to raise the deposit steeply, to several layers. All four functionals put every checked deposition from a halide, a carbonyl or RuO4 too far uphill, by about half of its enthalpy's mean size, so a lack of growth, or etching, may be false even where they agree. This model missed our pass mark against published processes (70% of each outcome right, and temperatures within 50 K, better than guessing their median and 75% in order). So did an earlier version, whose cases guided its changes. It ran at its own doses, on flat faces, and is fitted to no case, but wasn't built blind to any. Growth counted, self-limited or not, at any temperature that the paper tried, unless one foreign solid stayed favoured. The figures are rev-vdW-DF2's. Its new cases are too few for a pass. Of 6 processes that grew the metal, it grew it in 3, but all of those are just old cases with one more dose. In 6 that grew an oxide or a nitride, it grew no metal, but nothing else either. For 7 precursors, its temperatures of decomposition were a mean 219 K from the published ones (42% of the absolute temperature; +162 K with its sign), or 120 K (23%; +40 K) if their carbon can become graphite, against 85 K for guessing their median. Many of the published ones are only upper bounds, and one is disputed. On the old cases, which are no test of the changes, it grew the metal in 19 of the 24 that did (RPBE in 4, and rev-vdW-DF2 in 2 if every adsorbate crowds every other), and wrongly in 3 of the 11 that didn't. It was off by 78 K (16%; +58 K) in 18 lowest reported temperatures of growth, against 47 K for guessing, and by 267 K (50%; +255 K) in 8 of decomposition, or 126 K (24%; +37 K) with graphite, against 86 K. Temperatures outside 50 to 650 °C count as those ends, and without graphite 9 of the 15 precursors didn't decompose below 650 °C. Most of the processes that grew the metal burn the ligands of Ru, Rh or Ir, and none confirms the model's growth from a chloride, or of a silicide or an aluminide. The model also missed our pass mark on published processes for Co, Cu, Ni, Pt, W and four nitrides, with no silicide or aluminide among them. They were listed beforehand, but the model was then changed after runs on closely related cycles, and a few weren't calculated. In rev-vdW-DF2 it grew the metal in 13 of 15 that did (7 if every adsorbate crowds every other, and 4 in RPBE), though two of those were only a Cu precursor's own decomposition. The count stayed at 13 until more of nitrogen's steps were added, which made it 14, but that came after these results had been seen, so the gain is no test. It grew the metal in just 2 of 12 more that had been set aside as poorer tests. It grew a conducting nitride in 2 of 10 that did, and only from 450 °C. Of 28 that gave an oxide, another nitride or nothing, it wrongly grew the conductor in 11 (4 with that crowding), and nothing in 14. With O₂ or O₃ as the only co-reactant, all 12 processes of Co, Cu, Ni and W really gave oxides, but it gave the metal in 7. It was off by a mean 122 K (23% of the absolute temperature; +89 K with its sign) in 11 lowest reported temperatures of growth, most of all on the nitrides, against 79 K for guessing their median. In 11 temperatures of decomposition, many only bounds and none on Cu or Ni, it was off by 264 K (51%; +264 K), or 135 K (26%; +84 K) with graphite, against 66 K. Those figures count as 650 °C the 2 that didn't grow below that, and the 7 that didn't decompose (1 with graphite)."], "members": [{"member": "Ru(C2H5)Cp(CO)2", "note": "The precursor's carbon has no sink in the model's main runs, so any that stays shuts the face, and limits the growth by assumption. A lack of deposition by the precursor alone, or a window's upper end, is therefore no sign that it's stable. In the other limit, if its carbon can also become graphite with no barrier, which may be too easy, the precursor alone first goes on depositing at 375 °C in rev-vdW-DF2. Only bare C atoms and chains become graphite, so any other fragments can jam the face, and delay that by over 100 K.", "rev-vdW-DF2": 0.0, "r²SCAN+rVV10": 0.0, "optB88-vdW": 0.0, "RPBE": 0.0}, {"member": "Ru(C6H6)(chd)", "note": "The precursor's carbon has no sink in the model's main runs, so any that stays shuts the face, and limits the growth by assumption. A lack of deposition by the precursor alone, or a window's upper end, is therefore no sign that it's stable. In the other limit, if its carbon can also become graphite with no barrier, which may be too easy, the precursor alone first goes on depositing at 50 °C in rev-vdW-DF2. Only bare C atoms and chains become graphite, so any other fragments can jam the face, and delay that by over 100 K.", "rev-vdW-DF2": 0.0, "r²SCAN+rVV10": 0.0, "optB88-vdW": 0.0, "RPBE": 0.0}, {"member": "Ru(C6H6)(tmm)", "note": "The precursor's carbon has no sink in the model's main runs, so any that stays shuts the face, and limits the growth by assumption. A lack of deposition by the precursor alone, or a window's upper end, is therefore no sign that it's stable. In the other limit, if its carbon can also become graphite with no barrier, which may be too easy, the precursor alone first goes on depositing at 275 °C in rev-vdW-DF2. Only bare C atoms and chains become graphite, so any other fragments can jam the face, and delay that by over 100 K.", "rev-vdW-DF2": 0.0, "r²SCAN+rVV10": 0.0, "optB88-vdW": 0.0, "RPBE": 0.0}, {"member": "Ru(CH2CHCH2)2(cod)", "note": "The precursor's carbon has no sink in the model's main runs, so any that stays shuts the face, and limits the growth by assumption. A lack of deposition by the precursor alone, or a window's upper end, is therefore no sign that it's stable. In the other limit, if its carbon can also become graphite with no barrier, which may be too easy, the precursor alone first goes on depositing at 350 °C in rev-vdW-DF2. Only bare C atoms and chains become graphite, so any other fragments can jam the face, and delay that by over 100 K.", "rev-vdW-DF2": 0.0, "r²SCAN+rVV10": 0.0, "optB88-vdW": 0.0, "RPBE": 0.0}, {"member": "Ru(CH2CHCHCH2)(CO)3", "note": "As the precursor lands, a ligand already lets go of much of its hold on the metal, so its binding includes that, and its first barriers aren't those of the whole molecule. Whether a search finds such a form is partly chance, and can make similar precursors' binding differ by over 2 eV. The precursor's carbon has no sink in the model's main runs, so any that stays shuts the face, and limits the growth by assumption. A lack of deposition by the precursor alone, or a window's upper end, is therefore no sign that it's stable. In the other limit, if its carbon can also become graphite with no barrier, which may be too easy, the precursor alone first goes on depositing at 250 °C in rev-vdW-DF2. Only bare C atoms and chains become graphite, so any other fragments can jam the face, and delay that by over 100 K.", "rev-vdW-DF2": 0.0, "r²SCAN+rVV10": 0.0, "optB88-vdW": 0.0, "RPBE": 0.0}, {"member": "Ru(CH2CHCHCH2)(PhEt)", "note": "As the precursor lands, a ligand already lets go of much of its hold on the metal, so its binding includes that, and its first barriers aren't those of the whole molecule. Whether a search finds such a form is partly chance, and can make similar precursors' binding differ by over 2 eV. The precursor's carbon has no sink in the model's main runs, so any that stays shuts the face, and limits the growth by assumption. A lack of deposition by the precursor alone, or a window's upper end, is therefore no sign that it's stable. In the other limit, if its carbon can also become graphite with no barrier, which may be too easy, the precursor alone first goes on depositing at 200 °C in rev-vdW-DF2. Only bare C atoms and chains become graphite, so any other fragments can jam the face, and delay that by over 100 K.", "rev-vdW-DF2": 0.0, "r²SCAN+rVV10": 0.0, "optB88-vdW": 0.0, "RPBE": 0.0}, {"member": "Ru(CH3)Cp(CO)2", "note": "The precursor's carbon has no sink in the model's main runs, so any that stays shuts the face, and limits the growth by assumption. A lack of deposition by the precursor alone, or a window's upper end, is therefore no sign that it's stable. In the other limit, if its carbon can also become graphite with no barrier, which may be too easy, the precursor alone first goes on depositing at 400 °C in rev-vdW-DF2. Only bare C atoms and chains become graphite, so any other fragments can jam the face, and delay that by over 100 K.", "rev-vdW-DF2": 0.0, "r²SCAN+rVV10": 0.0, "optB88-vdW": 0.0, "RPBE": 0.0}, {"member": "Ru(CO)5", "note": "The precursor's carbon has no sink in the model's main runs, so any that stays shuts the face, and limits the growth by assumption. A lack of deposition by the precursor alone, or a window's upper end, is therefore no sign that it's stable. In the other limit, if its carbon can also become graphite with no barrier, which may be too easy, the precursor alone first goes on depositing at 75 °C in rev-vdW-DF2. Only bare C atoms and chains become graphite, so any other fragments can jam the face, and delay that by over 100 K. At 225 °C in rev-vdW-DF2 the cycles don't settle, but swing, and their mean is given. Such swings need the model's uniform layer, and may not be real.", "rev-vdW-DF2": 0.0, "r²SCAN+rVV10": 0.0, "optB88-vdW": 0.0, "RPBE": 0.0}, {"member": "Ru(EtCp)(dmpd)", "note": "The precursor's carbon has no sink in the model's main runs, so any that stays shuts the face, and limits the growth by assumption. A lack of deposition by the precursor alone, or a window's upper end, is therefore no sign that it's stable. In the other limit, if its carbon can also become graphite with no barrier, which may be too easy, the precursor alone first goes on depositing at 250 °C in rev-vdW-DF2. Only bare C atoms and chains become graphite, so any other fragments can jam the face, and delay that by over 100 K.", "rev-vdW-DF2": 0.0, "r²SCAN+rVV10": 0.0, "optB88-vdW": 0.0, "RPBE": 0.0}, {"member": "Ru(EtCp)2", "note": "The precursor's carbon has no sink in the model's main runs, so any that stays shuts the face, and limits the growth by assumption. A lack of deposition by the precursor alone, or a window's upper end, is therefore no sign that it's stable. In the other limit, if its carbon can also become graphite with no barrier, which may be too easy, the precursor alone first goes on depositing at 250 °C in rev-vdW-DF2. Only bare C atoms and chains become graphite, so any other fragments can jam the face, and delay that by over 100 K.", "rev-vdW-DF2": 0.0, "r²SCAN+rVV10": 0.0, "optB88-vdW": 0.0, "RPBE": 0.0}, {"member": "Ru(Me-amd)2(CO)2", "note": "As the precursor lands, a ligand already lets go of much of its hold on the metal, so its binding includes that, and its first barriers aren't those of the whole molecule. Whether a search finds such a form is partly chance, and can make similar precursors' binding differ by over 2 eV. The precursor's carbon has no sink in the model's main runs, so any that stays shuts the face, and limits the growth by assumption. A lack of deposition by the precursor alone, or a window's upper end, is therefore no sign that it's stable. In the other limit, if its carbon can also become graphite with no barrier, which may be too easy, the precursor alone first goes on depositing at 175 °C in rev-vdW-DF2. Only bare C atoms and chains become graphite, so any other fragments can jam the face, and delay that by over 100 K.", "rev-vdW-DF2": 0.0, "r²SCAN+rVV10": 0.0, "optB88-vdW": 0.0, "RPBE": 0.0}, {"member": "Ru(MeCp)2", "note": "The precursor's carbon has no sink in the model's main runs, so any that stays shuts the face, and limits the growth by assumption. A lack of deposition by the precursor alone, or a window's upper end, is therefore no sign that it's stable. In the other limit, if its carbon can also become graphite with no barrier, which may be too easy, the precursor alone first goes on depositing at 375 °C in rev-vdW-DF2. Only bare C atoms and chains become graphite, so any other fragments can jam the face, and delay that by over 100 K.", "rev-vdW-DF2": 0.0, "r²SCAN+rVV10": 0.0, "optB88-vdW": 0.0, "RPBE": 0.0}, {"member": "Ru(PF3)5", "rev-vdW-DF2": 0.0, "r²SCAN+rVV10": 0.0, "optB88-vdW": 0.0, "RPBE": 0.0}, {"member": "Ru(PhEt)(chd)", "note": "The precursor's carbon has no sink in the model's main runs, so any that stays shuts the face, and limits the growth by assumption. A lack of deposition by the precursor alone, or a window's upper end, is therefore no sign that it's stable. In the other limit, if its carbon can also become graphite with no barrier, which may be too easy, the precursor alone first goes on depositing at 225 °C in rev-vdW-DF2. Only bare C atoms and chains become graphite, so any other fragments can jam the face, and delay that by over 100 K.", "rev-vdW-DF2": 0.0, "r²SCAN+rVV10": 0.0, "optB88-vdW": 0.0, "RPBE": 0.0}, {"member": "Ru(acac)2(CO)2", "note": "The precursor's carbon has no sink in the model's main runs, so any that stays shuts the face, and limits the growth by assumption. A lack of deposition by the precursor alone, or a window's upper end, is therefore no sign that it's stable. In the other limit, if its carbon can also become graphite with no barrier, which may be too easy, the precursor alone first goes on depositing at 175 °C in rev-vdW-DF2. Only bare C atoms and chains become graphite, so any other fragments can jam the face, and delay that by over 100 K.", "rev-vdW-DF2": 0.0, "r²SCAN+rVV10": 0.0, "optB88-vdW": 0.0, "RPBE": 0.0}, {"member": "Ru(acac)3", "note": "The precursor's carbon has no sink in the model's main runs, so any that stays shuts the face, and limits the growth by assumption. A lack of deposition by the precursor alone, or a window's upper end, is therefore no sign that it's stable. In the other limit, if its carbon can also become graphite with no barrier, which may be too easy, the precursor alone first goes on depositing at 175 °C in rev-vdW-DF2. Only bare C atoms and chains become graphite, so any other fragments can jam the face, and delay that by over 100 K.", "rev-vdW-DF2": 0.0, "r²SCAN+rVV10": 0.0, "optB88-vdW": 0.0, "RPBE": 0.0}, {"member": "Ru(chd)(CO)3", "note": "The precursor's carbon has no sink in the model's main runs, so any that stays shuts the face, and limits the growth by assumption. A lack of deposition by the precursor alone, or a window's upper end, is therefore no sign that it's stable. In the other limit, if its carbon can also become graphite with no barrier, which may be too easy, the precursor alone first goes on depositing at 100 °C in rev-vdW-DF2. Only bare C atoms and chains become graphite, so any other fragments can jam the face, and delay that by over 100 K. Growth counts as self-limited at 625 °C in RPBE, though it's unlimited at a lower temperature. Only thresholds tell the two apart, so it may still rise in step with the dose. ", "rev-vdW-DF2": 0.0, "r²SCAN+rVV10": 0.0, "optB88-vdW": 0.0, "RPBE": 0.0}, {"member": "Ru(cod)(CO)3", "note": "The precursor's carbon has no sink in the model's main runs, so any that stays shuts the face, and limits the growth by assumption. A lack of deposition by the precursor alone, or a window's upper end, is therefore no sign that it's stable. In the other limit, if its carbon can also become graphite with no barrier, which may be too easy, the precursor alone first goes on depositing at 325 °C in rev-vdW-DF2. Only bare C atoms and chains become graphite, so any other fragments can jam the face, and delay that by over 100 K.", "rev-vdW-DF2": 0.0, "r²SCAN+rVV10": 0.0, "optB88-vdW": 0.0, "RPBE": 0.0}, {"member": "Ru(cymene)(chd)", "note": "The precursor's carbon has no sink in the model's main runs, so any that stays shuts the face, and limits the growth by assumption. A lack of deposition by the precursor alone, or a window's upper end, is therefore no sign that it's stable. In the other limit, if its carbon can also become graphite with no barrier, which may be too easy, the precursor alone first goes on depositing at 250 °C in rev-vdW-DF2. Only bare C atoms and chains become graphite, so any other fragments can jam the face, and delay that by over 100 K.", "rev-vdW-DF2": 0.0, "r²SCAN+rVV10": 0.0, "optB88-vdW": 0.0, "RPBE": 0.0}, {"member": "Ru(cymene)(tmm)", "note": "The precursor's carbon has no sink in the model's main runs, so any that stays shuts the face, and limits the growth by assumption. A lack of deposition by the precursor alone, or a window's upper end, is therefore no sign that it's stable. In the other limit, if its carbon can also become graphite with no barrier, which may be too easy, the precursor alone first goes on depositing at 250 °C in rev-vdW-DF2. Only bare C atoms and chains become graphite, so any other fragments can jam the face, and delay that by over 100 K.", "rev-vdW-DF2": 0.0, "r²SCAN+rVV10": 0.0, "optB88-vdW": 0.0, "RPBE": 0.0}, {"member": "Ru(dmbd)(CO)3", "note": "The precursor's carbon has no sink in the model's main runs, so any that stays shuts the face, and limits the growth by assumption. A lack of deposition by the precursor alone, or a window's upper end, is therefore no sign that it's stable. In the other limit, if its carbon can also become graphite with no barrier, which may be too easy, the precursor alone first goes on depositing at 275 °C in rev-vdW-DF2. Only bare C atoms and chains become graphite, so any other fragments can jam the face, and delay that by over 100 K.", "rev-vdW-DF2": 0.0, "r²SCAN+rVV10": 0.0, "optB88-vdW": 0.0, "RPBE": 0.0}, {"member": "Ru(dmpd)2", "note": "The precursor's carbon has no sink in the model's main runs, so any that stays shuts the face, and limits the growth by assumption. A lack of deposition by the precursor alone, or a window's upper end, is therefore no sign that it's stable. In the other limit, if its carbon can also become graphite with no barrier, which may be too easy, the precursor alone first goes on depositing at 200 °C in rev-vdW-DF2. Only bare C atoms and chains become graphite, so any other fragments can jam the face, and delay that by over 100 K.", "rev-vdW-DF2": 0.0, "r²SCAN+rVV10": 0.0, "optB88-vdW": 0.0, "RPBE": 0.0}, {"member": "Ru(hfac)2(CO)2", "note": "The precursor's carbon has no sink in the model's main runs, so any that stays shuts the face, and limits the growth by assumption. A lack of deposition by the precursor alone, or a window's upper end, is therefore no sign that it's stable. In the other limit, if its carbon can also become graphite with no barrier, which may be too easy, the precursor alone still stops up to 650 °C in rev-vdW-DF2. Other residues, or fragments that don't reach bare C, can still shut the face, so that is no sign of stability either.", "rev-vdW-DF2": 0.0, "r²SCAN+rVV10": 0.0, "optB88-vdW": 0.0, "RPBE": 0.0}, {"member": "Ru(tmm)(CO)3", "note": "The precursor's carbon has no sink in the model's main runs, so any that stays shuts the face, and limits the growth by assumption. A lack of deposition by the precursor alone, or a window's upper end, is therefore no sign that it's stable. In the other limit, if its carbon can also become graphite with no barrier, which may be too easy, the precursor alone first goes on depositing at 300 °C in rev-vdW-DF2. Only bare C atoms and chains become graphite, so any other fragments can jam the face, and delay that by over 100 K.", "rev-vdW-DF2": 0.0, "r²SCAN+rVV10": 0.0, "optB88-vdW": 0.0, "RPBE": 0.0}, {"member": "Ru3(CO)12", "note": "The precursor's carbon has no sink in the model's main runs, so any that stays shuts the face, and limits the growth by assumption. A lack of deposition by the precursor alone, or a window's upper end, is therefore no sign that it's stable. In the other limit, if its carbon can also become graphite with no barrier, which may be too easy, the precursor alone first goes on depositing at 100 °C in rev-vdW-DF2. Only bare C atoms and chains become graphite, so any other fragments can jam the face, and delay that by over 100 K. At 200 °C in optB88-vdW the cycles don't settle, but swing, and their mean is given. Such swings need the model's uniform layer, and may not be real.", "rev-vdW-DF2": 0.0, "r²SCAN+rVV10": 0.0, "optB88-vdW": 0.0, "RPBE": 0.0}, {"member": "RuCl4", "note": "RuCl3 (which is assumed to be as volatile as RuI3) leaves as fast as its vapour pressure in the model allows at 400 to 600 °C in rev-vdW-DF2; 350 to 600 °C in r²SCAN+rVV10; 425 to 650 °C in optB88-vdW. That rate is an upper bound, and the pressure can be several powers of ten off, so any etching, onset or end of growth there is unsure. Each functional takes free RuCl4 at its own lowest spin, with 0 unpaired electrons in rev-vdW-DF2, but 4 in r²SCAN+rVV10. On the face they all began from rev-vdW-DF2's spin, so one that favours another may bind it too weakly, by up to several tenths of an eV.", "rev-vdW-DF2": 0.0, "r²SCAN+rVV10": 0.0, "optB88-vdW": 0.0, "RPBE": 0.0}, {"member": "RuCp2", "note": "The precursor's carbon has no sink in the model's main runs, so any that stays shuts the face, and limits the growth by assumption. A lack of deposition by the precursor alone, or a window's upper end, is therefore no sign that it's stable. In the other limit, if its carbon can also become graphite with no barrier, which may be too easy, the precursor alone first goes on depositing at 375 °C in rev-vdW-DF2. Only bare C atoms and chains become graphite, so any other fragments can jam the face, and delay that by over 100 K.", "rev-vdW-DF2": 0.0, "r²SCAN+rVV10": 0.0, "optB88-vdW": 0.0, "RPBE": 0.0}, {"member": "RuF5", "note": "RuF4 (which is assumed to be as volatile as RhF4) leaves as fast as its vapour pressure in the model allows at 150 °C in optB88-vdW. That rate is an upper bound, and the pressure can be several powers of ten off, so any etching, onset or end of growth there is unsure.", "rev-vdW-DF2": 0.0, "r²SCAN+rVV10": 0.0, "optB88-vdW": 0.0, "RPBE": 0.0}, {"member": "RuH2(PF3)4", "rev-vdW-DF2": 0.0, "r²SCAN+rVV10": 0.0, "optB88-vdW": 0.0, "RPBE": 0.0}, {"member": "RuO4", "note": "RuO3 leaves as fast as its vapour pressure in the model allows at 425 to 650 °C in rev-vdW-DF2; 625 to 650 °C in r²SCAN+rVV10; 450 to 650 °C in optB88-vdW. That rate is an upper bound, and the pressure can be several powers of ten off, so any etching, onset or end of growth there is unsure. Up to 400 °C the film is etched as RuO3 in only some functionals (375 to 400 °C in RPBE), so that may be their error. At 375 °C that gas's vapour pressure is about 1e-7 Pa in rev-vdW-DF2, 1e-12 Pa in r²SCAN+rVV10, 1e-7 Pa in optB88-vdW and 1e4 Pa in RPBE.", "rev-vdW-DF2": 0.0, "r²SCAN+rVV10": 0.0, "optB88-vdW": 0.0, "RPBE": 0.0}, {"member": "RuOF4", "note": "RuF4 (which is assumed to be as volatile as RhF4) leaves as fast as its vapour pressure in the model allows at 100 °C in rev-vdW-DF2; 150 to 175 °C in r²SCAN+rVV10. That rate is an upper bound, and the pressure can be several powers of ten off, so any etching, onset or end of growth there is unsure. Up to 400 °C the film is etched as RuOF3 (which is assumed to be as volatile as MoOF3) in only some functionals (350 to 400 °C in RPBE), so that may be their error.", "rev-vdW-DF2": 0.0, "r²SCAN+rVV10": 0.0, "optB88-vdW": 0.0, "RPBE": 0.0}, {"member": "[RuCl2(CO)3]2", "note": "The precursor's carbon has no sink in the model's main runs, so any that stays shuts the face, and limits the growth by assumption. A lack of deposition by the precursor alone, or a window's upper end, is therefore no sign that it's stable. In the other limit, if its carbon can also become graphite with no barrier, which may be too easy, the precursor alone first goes on depositing at 300 °C in rev-vdW-DF2. Only bare C atoms and chains become graphite, so any other fragments can jam the face, and delay that by over 100 K. RuCl3 (which is assumed to be as volatile as RuI3) leaves as fast as its vapour pressure in the model allows at 425 to 475 °C in rev-vdW-DF2; 375 to 550 °C in r²SCAN+rVV10; 425 to 525 °C in optB88-vdW. That rate is an upper bound, and the pressure can be several powers of ten off, so any etching, onset or end of growth there is unsure.", "rev-vdW-DF2": 0.0, "r²SCAN+rVV10": 0.0, "optB88-vdW": 0.0, "RPBE": 0.0}], "agreement": {"margin": 25.0, "all methods but RPBE": {"on_each_member's_sign": {"agree": 0, "disagree": 0, "too_close_to_tell": 32}, "on_each_pair's_order": {"agree": 0, "disagree": 0, "too_close_to_tell": 496}}, "all methods": {"on_each_member's_sign": {"agree": 0, "disagree": 0, "too_close_to_tell": 32}, "on_each_pair's_order": {"agree": 0, "disagree": 0, "too_close_to_tell": 496}}, "r²SCAN+rVV10 against rev-vdW-DF2": {"on_each_member's_sign": {"agree": 0, "disagree": 0, "too_close_to_tell": 32}, "on_each_pair's_order": {"agree": 0, "disagree": 0, "too_close_to_tell": 496}, "mean_difference": 0.0, "mean_absolute_difference_as_percent_of_the_mean_size": null, "mean_absolute_difference_in_changes_between_members_as_percent_of_their_mean_size": null}, "optB88-vdW against rev-vdW-DF2": {"on_each_member's_sign": {"agree": 0, "disagree": 0, "too_close_to_tell": 32}, "on_each_pair's_order": {"agree": 0, "disagree": 0, "too_close_to_tell": 496}, "mean_difference": 0.0, "mean_absolute_difference_as_percent_of_the_mean_size": null, "mean_absolute_difference_in_changes_between_members_as_percent_of_their_mean_size": null}, "RPBE against rev-vdW-DF2": {"on_each_member's_sign": {"agree": 0, "disagree": 0, "too_close_to_tell": 32}, "on_each_pair's_order": {"agree": 0, "disagree": 0, "too_close_to_tell": 496}, "mean_difference": 0.0, "mean_absolute_difference_as_percent_of_the_mean_size": null, "mean_absolute_difference_in_changes_between_members_as_percent_of_their_mean_size": null}}}]}